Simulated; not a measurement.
{"series": "Thermal ALD on Mo(110) with CH3CH2I and then H2", "what_changes": "the metal's precursor", "about": "These values are gathered from the members' own records, and the series may have further members that aren't given here. A pair of members is compared in the methods that have both. The methods disagree on it if two put it in opposite orders, each by more than any stated margin, and it's otherwise too close to tell if one is within that margin. Signs are counted likewise. A percentage is null where the mean size is within the margin. Agreement between methods doesn't show that they're right.", "quantities": [{"quantity": "the lowest temperature at which the film grows, limited or not, in K", "methods_and_checks": ["Our own mean-field simulations of thermal ALD on one face of the film, every 25 °C from 50 to 650 °C, with rate constants from plane-wave DFT: rev-vdW-DF2's structures and vibrations, and each functional's single points. Doses are 10 Pa of the precursor for 2 s and 100 Pa of each co-reactant for 10 s. optB88-vdW is close kin to rev-vdW-DF2, and RPBE has no dispersion, which can give a molecule a false barrier to landing. The model has only the film's own surface and buries free carbon only where a quantity says so, so it can miss the decomposition that ends a real window. It assumes that by-products never return, so that an uphill cycle can run, that a dose of Si or B limits itself, and that just one layer of a compound film can react in a cycle, and mixes freely. It also assumes that H and a co-reactant's own species don't crowd the precursor's, though in DFT's layers they do. Many windows rest on that, so a note gives rev-vdW-DF2's value with shared crowding where it differs. Each cycle has its own list of steps, whose choice can change a carbon-bearing precursor's growth hundreds of times, and decide whether there is any. A full layer can jam, since a step's products need their whole size in it, which can give a false lack of growth. Growth can be very sensitive to those sizes: making one residue 7% smaller cut one cycle's a hundredfold, and giving fragments that differ only in H their own sizes, in place of one, moved some onsets by over 200 K, in several functionals alike. Growth counts as the film's where it's near its composition, the precursor doesn't go on depositing with its residues, and no one foreign solid stays favoured, with over one atom a nm² of its foreign elements on the face, through all the doses (in unlimited growth, the precursor's) of the last cycle, or of most of the last ones where they swing. One usually is after some dose, so a real film may be impure. Growth doesn't count as self-limited where a longer dose of the precursor, or of a co-reactant with Al or Zn, was found to raise the deposit steeply, to several layers. All four functionals put every checked deposition from a halide, a carbonyl or RuO4 too far uphill, by about half of its enthalpy's mean size, so a lack of growth, or etching, may be false even where they agree. This model missed our pass mark against published processes (70% of each outcome right, and temperatures within 50 K, better than guessing their median and 75% in order). So did an earlier version, whose cases guided its changes. It ran at its own doses, on flat faces, and is fitted to no case, but wasn't built blind to any. Growth counted, self-limited or not, at any temperature that the paper tried, unless one foreign solid stayed favoured. The figures are rev-vdW-DF2's. Its new cases are too few for a pass. Of 6 processes that grew the metal, it grew it in 3, but all of those are just old cases with one more dose. In 6 that grew an oxide or a nitride, it grew no metal, but nothing else either. For 7 precursors, its temperatures of decomposition were a mean 219 K from the published ones (42% of the absolute temperature; +162 K with its sign), or 120 K (23%; +40 K) if their carbon can become graphite, against 85 K for guessing their median. Many of the published ones are only upper bounds, and one is disputed. On the old cases, which are no test of the changes, it grew the metal in 19 of the 24 that did (RPBE in 4, and rev-vdW-DF2 in 2 if every adsorbate crowds every other), and wrongly in 3 of the 11 that didn't. It was off by 78 K (16%; +58 K) in 18 lowest reported temperatures of growth, against 47 K for guessing, and by 267 K (50%; +255 K) in 8 of decomposition, or 126 K (24%; +37 K) with graphite, against 86 K. Temperatures outside 50 to 650 °C count as those ends, and without graphite 9 of the 15 precursors didn't decompose below 650 °C. Most of the processes that grew the metal burn the ligands of Ru, Rh or Ir, and none confirms the model's growth from a chloride, or of a silicide or an aluminide. The model also missed our pass mark on published processes for Co, Cu, Ni, Pt, W and four nitrides, with no silicide or aluminide among them. They were listed beforehand, but the model was then changed after runs on closely related cycles, and a few weren't calculated. In rev-vdW-DF2 it grew the metal in 13 of 15 that did (7 if every adsorbate crowds every other, and 4 in RPBE), though two of those were only a Cu precursor's own decomposition. The count stayed at 13 until more of nitrogen's steps were added, which made it 14, but that came after these results had been seen, so the gain is no test. It grew the metal in just 2 of 12 more that had been set aside as poorer tests. It grew a conducting nitride in 2 of 10 that did, and only from 450 °C. Of 28 that gave an oxide, another nitride or nothing, it wrongly grew the conductor in 11 (4 with that crowding), and nothing in 14. With O₂ or O₃ as the only co-reactant, all 12 processes of Co, Cu, Ni and W really gave oxides, but it gave the metal in 7. It was off by a mean 122 K (23% of the absolute temperature; +89 K with its sign) in 11 lowest reported temperatures of growth, most of all on the nitrides, against 79 K for guessing their median. In 11 temperatures of decomposition, many only bounds and none on Cu or Ni, it was off by 264 K (51%; +264 K), or 135 K (26%; +84 K) with graphite, against 66 K. Those figures count as 650 °C the 2 that didn't grow below that, and the 7 that didn't decompose (1 with graphite)."], "members": [{"member": "Mo((CH3)3CN)2(N(CH3)2)2", "note": "None up to 923 K in rev-vdW-DF2, r²SCAN+rVV10, optB88-vdW and RPBE. The precursor's carbon has no sink in the model's main runs, so any that stays shuts the face, and limits the growth by assumption. A lack of deposition by the precursor alone, or a window's upper end, is therefore no sign that it's stable. In the other limit, if its carbon can also become graphite with no barrier, which may be too easy, the precursor alone first goes on depositing at 550 °C in rev-vdW-DF2. Only bare C atoms and chains become graphite, so any other fragments can jam the face, and delay that by over 100 K."}, {"member": "Mo((CH3)3CN)2Cl2", "note": "None up to 923 K in rev-vdW-DF2, r²SCAN+rVV10, optB88-vdW and RPBE. The precursor's carbon has no sink in the model's main runs, so any that stays shuts the face, and limits the growth by assumption. A lack of deposition by the precursor alone, or a window's upper end, is therefore no sign that it's stable. In the other limit, if its carbon can also become graphite with no barrier, which may be too easy, the precursor alone first goes on depositing at 625 °C in rev-vdW-DF2. Only bare C atoms and chains become graphite, so any other fragments can jam the face, and delay that by over 100 K."}, {"member": "Mo(C6H6)(CO)3", "note": "None up to 923 K in rev-vdW-DF2, r²SCAN+rVV10, optB88-vdW and RPBE. In optB88-vdW it may lie at a temperature above 673 K whose equations couldn't be integrated. The cycles already deposit from 373 K in RPBE (solid C), and only the favouring of that solid keeps this from counting. How much of it would form wasn't calculated. The precursor's carbon has no sink in the model's main runs, so any that stays shuts the face, and limits the growth by assumption. A lack of deposition by the precursor alone, or a window's upper end, is therefore no sign that it's stable. In the other limit, if its carbon can also become graphite with no barrier, which may be too easy, the precursor alone first goes on depositing at 225 °C in rev-vdW-DF2. Only bare C atoms and chains become graphite, so any other fragments can jam the face, and delay that by over 100 K. Growth counts as self-limited at 200 to 225 and 325 to 650 °C in RPBE, though it's unlimited at a lower temperature. Only thresholds tell the two apart, so it may still rise in step with the dose."}, {"member": "Mo(C6H6)2", "note": "None up to 923 K in rev-vdW-DF2, r²SCAN+rVV10, optB88-vdW and RPBE. How much of it would form wasn't calculated. At 75 °C in r²SCAN+rVV10 the deposit rises in step with the precursor's dose, though the precursor alone deposits almost nothing. That run has only the shared steps, and may crowd the precursor's own O, N or Si differently, so either result may be false. The precursor's carbon has no sink in the model's main runs, so any that stays shuts the face, and limits the growth by assumption. A lack of deposition by the precursor alone, or a window's upper end, is therefore no sign that it's stable. In the other limit, if its carbon can also become graphite with no barrier, which may be too easy, the precursor alone first goes on depositing at 150 °C in rev-vdW-DF2. Only bare C atoms and chains become graphite, so any other fragments can jam the face, and delay that by over 100 K. Growth counts as self-limited at 150 and 600 to 650 °C in optB88-vdW; 600 to 650 °C in RPBE, though it's unlimited at a lower temperature. Only thresholds tell the two apart, so it may still rise in step with the dose. Growth counts as self-limited at 100 to 150 °C in r²SCAN+rVV10, but may not be saturated, since at up to 100 K less the deposit rises steeply with a longer dose. "}, {"member": "Mo(CH2CHCH2)4", "note": "None up to 923 K in rev-vdW-DF2, r²SCAN+rVV10, optB88-vdW and RPBE. The cycles already deposit from 848 K in RPBE (solid Mo2C), and only the favouring of that solid keeps this from counting. How much of it would form wasn't calculated. As the precursor lands, a ligand already lets go of much of its hold on the metal, so its binding includes that, and its first barriers aren't those of the whole molecule. Whether a search finds such a form is partly chance, and can make similar precursors' binding differ by over 2 eV. The precursor's carbon has no sink in the model's main runs, so any that stays shuts the face, and limits the growth by assumption. A lack of deposition by the precursor alone, or a window's upper end, is therefore no sign that it's stable. In the other limit, if its carbon can also become graphite with no barrier, which may be too easy, the precursor alone first goes on depositing at 225 °C in rev-vdW-DF2. Only bare C atoms and chains become graphite, so any other fragments can jam the face, and delay that by over 100 K."}, {"member": "Mo(CH2CHCH2)Cp(CO)2", "note": "None up to 923 K in rev-vdW-DF2, r²SCAN+rVV10, optB88-vdW and RPBE. The cycles already deposit from 898 K in optB88-vdW (solid MoC) and 773 K in RPBE (solid Mo2C), and only the favouring of that solid keeps this from counting. How much of it would form wasn't calculated. As the precursor lands, a ligand already lets go of much of its hold on the metal, so its binding includes that, and its first barriers aren't those of the whole molecule. Whether a search finds such a form is partly chance, and can make similar precursors' binding differ by over 2 eV. The precursor's carbon has no sink in the model's main runs, so any that stays shuts the face, and limits the growth by assumption. A lack of deposition by the precursor alone, or a window's upper end, is therefore no sign that it's stable. In the other limit, if its carbon can also become graphite with no barrier, which may be too easy, the precursor alone first goes on depositing at 525 °C in rev-vdW-DF2. Only bare C atoms and chains become graphite, so any other fragments can jam the face, and delay that by over 100 K."}, {"member": "Mo(CH2CHCHCH2)3", "note": "None up to 923 K in rev-vdW-DF2, r²SCAN+rVV10, optB88-vdW and RPBE. The cycles already deposit from 873 K in optB88-vdW (solid C) and 748 K in RPBE (solid Mo2C), and only the favouring of that solid keeps this from counting. How much of it would form wasn't calculated. As the precursor lands, a ligand already lets go of much of its hold on the metal, so its binding includes that, and its first barriers aren't those of the whole molecule. Whether a search finds such a form is partly chance, and can make similar precursors' binding differ by over 2 eV. The precursor's carbon has no sink in the model's main runs, so any that stays shuts the face, and limits the growth by assumption. A lack of deposition by the precursor alone, or a window's upper end, is therefore no sign that it's stable. In the other limit, if its carbon can also become graphite with no barrier, which may be too easy, the precursor alone first goes on depositing at 125 °C in rev-vdW-DF2. Only bare C atoms and chains become graphite, so any other fragments can jam the face, and delay that by over 100 K."}, {"member": "Mo(CO)6", "note": "None up to 923 K in rev-vdW-DF2, r²SCAN+rVV10, optB88-vdW and RPBE. How much of it would form wasn't calculated. The precursor's carbon has no sink in the model's main runs, so any that stays shuts the face, and limits the growth by assumption. A lack of deposition by the precursor alone, or a window's upper end, is therefore no sign that it's stable. In the other limit, if its carbon can also become graphite with no barrier, which may be too easy, the precursor alone first goes on depositing at 125 °C in rev-vdW-DF2. Only bare C atoms and chains become graphite, so any other fragments can jam the face, and delay that by over 100 K."}, {"member": "Mo(N(CH3)2)4", "note": "None up to 923 K in rev-vdW-DF2, r²SCAN+rVV10, optB88-vdW and RPBE. The precursor's carbon has no sink in the model's main runs, so any that stays shuts the face, and limits the growth by assumption. A lack of deposition by the precursor alone, or a window's upper end, is therefore no sign that it's stable. In the other limit, if its carbon can also become graphite with no barrier, which may be too easy, the precursor alone first goes on depositing at 525 °C in rev-vdW-DF2. Only bare C atoms and chains become graphite, so any other fragments can jam the face, and delay that by over 100 K."}, {"member": "Mo(PF3)6", "note": "None up to 923 K in rev-vdW-DF2, r²SCAN+rVV10, optB88-vdW and RPBE."}, {"member": "Mo(PhEt)2", "note": "None up to 923 K in rev-vdW-DF2, r²SCAN+rVV10, optB88-vdW and RPBE. The precursor's carbon has no sink in the model's main runs, so any that stays shuts the face, and limits the growth by assumption. A lack of deposition by the precursor alone, or a window's upper end, is therefore no sign that it's stable. In the other limit, if its carbon can also become graphite with no barrier, which may be too easy, the precursor alone first goes on depositing at 200 °C in rev-vdW-DF2. Only bare C atoms and chains become graphite, so any other fragments can jam the face, and delay that by over 100 K."}, {"member": "Mo(PhMe)2", "note": "None up to 923 K in rev-vdW-DF2, r²SCAN+rVV10, optB88-vdW and RPBE. The precursor's carbon has no sink in the model's main runs, so any that stays shuts the face, and limits the growth by assumption. A lack of deposition by the precursor alone, or a window's upper end, is therefore no sign that it's stable. In the other limit, if its carbon can also become graphite with no barrier, which may be too easy, the precursor alone first goes on depositing at 100 °C in rev-vdW-DF2. Only bare C atoms and chains become graphite, so any other fragments can jam the face, and delay that by over 100 K."}, {"member": "Mo(acac)3", "note": "None up to 923 K in rev-vdW-DF2, r²SCAN+rVV10, optB88-vdW and RPBE. As the precursor lands, a ligand already lets go of much of its hold on the metal, so its binding includes that, and its first barriers aren't those of the whole molecule. Whether a search finds such a form is partly chance, and can make similar precursors' binding differ by over 2 eV. The precursor's carbon has no sink in the model's main runs, so any that stays shuts the face, and limits the growth by assumption. A lack of deposition by the precursor alone, or a window's upper end, is therefore no sign that it's stable. In the other limit, if its carbon can also become graphite with no barrier, which may be too easy, the precursor alone first goes on depositing at 625 °C in rev-vdW-DF2. Only bare C atoms and chains become graphite, so any other fragments can jam the face, and delay that by over 100 K."}, {"member": "MoBr4", "note": "None up to 923 K in rev-vdW-DF2, r²SCAN+rVV10, optB88-vdW and RPBE. With shared crowding, 723 K. The cycles already deposit from 748 K in rev-vdW-DF2 (solid C), 873 K in r²SCAN+rVV10 (solid C) and 748 K in optB88-vdW (solid C), and only the favouring of that solid keeps this from counting. How much of it would form wasn't calculated. Up to 400 °C the film is etched as MoBr3 in only some functionals (375 to 400 °C in RPBE), so that may be their error. At 375 °C that gas's vapour pressure is about 1e-4 Pa in rev-vdW-DF2, 1e-6 Pa in r²SCAN+rVV10, 1e-5 Pa in optB88-vdW and 1e7 Pa in RPBE."}, {"member": "MoCl4", "note": "None up to 923 K in RPBE. With shared crowding, 723 K. How much of it would form wasn't calculated. MoCl3 leaves as fast as its vapour pressure in the model allows at 350 °C in rev-vdW-DF2; 350 to 400 °C in r²SCAN+rVV10; 375 °C in optB88-vdW. That rate is an upper bound, and the pressure can be several powers of ten off, so any etching, onset or end of growth there is unsure.", "rev-vdW-DF2": 648.0, "r²SCAN+rVV10": 698.0, "optB88-vdW": 648.0}, {"member": "MoCl5", "note": "With shared crowding, 773 K. At 425 °C rev-vdW-DF2 favours solid MoCl2 after MoCl5, by 0.36 eV an atom; and MoCl2 after CH3CH2I, by 0.08 eV an atom. The model keeps such atoms on top, for another dose to remove, so a real film may be less pure, or that solid. MoCl4 leaves as fast as its vapour pressure in the model allows at 50 °C in optB88-vdW. That rate is an upper bound, and the pressure can be several powers of ten off, so any etching, onset or end of growth there is unsure.", "rev-vdW-DF2": 698.0, "r²SCAN+rVV10": 773.0, "optB88-vdW": 698.0}, {"member": "MoCp(CO)2(NO)", "note": "None up to 923 K in rev-vdW-DF2, r²SCAN+rVV10 and optB88-vdW. The cycles already deposit from 873 K in rev-vdW-DF2 (solid MoC), 898 K in r²SCAN+rVV10 (solid MoC) and 798 K in optB88-vdW (solid C), and only the favouring of that solid keeps this from counting. How much of it would form wasn't calculated. The precursor's carbon has no sink in the model's main runs, so any that stays shuts the face, and limits the growth by assumption. A lack of deposition by the precursor alone, or a window's upper end, is therefore no sign that it's stable. In the other limit, if its carbon can also become graphite with no barrier, which may be too easy, the precursor alone first goes on depositing at 575 °C in rev-vdW-DF2. Only bare C atoms and chains become graphite, so any other fragments can jam the face, and delay that by over 100 K.", "RPBE": 698.0}, {"member": "MoCp2Cl2", "note": "None up to 923 K in rev-vdW-DF2, r²SCAN+rVV10, optB88-vdW and RPBE. The cycles already deposit from 848 K in RPBE (solid Mo2C), and only the favouring of that solid keeps this from counting. How much of it would form wasn't calculated. As the precursor lands, a ligand already lets go of much of its hold on the metal, so its binding includes that, and its first barriers aren't those of the whole molecule. Whether a search finds such a form is partly chance, and can make similar precursors' binding differ by over 2 eV. The precursor's carbon has no sink in the model's main runs, so any that stays shuts the face, and limits the growth by assumption. A lack of deposition by the precursor alone, or a window's upper end, is therefore no sign that it's stable. In the other limit, if its carbon can also become graphite with no barrier, which may be too easy, the precursor alone first goes on depositing at 400 °C in rev-vdW-DF2. Only bare C atoms and chains become graphite, so any other fragments can jam the face, and delay that by over 100 K."}, {"member": "MoF5", "note": "With shared crowding, 548 K. MoF4 leaves as fast as its vapour pressure in the model allows at 100 °C in rev-vdW-DF2; 175 to 225 °C in r²SCAN+rVV10; 150 to 175 °C in optB88-vdW. That rate is an upper bound, and the pressure can be several powers of ten off, so any etching, onset or end of growth there is unsure. Growth counts as self-limited at 300 to 625 °C in r²SCAN+rVV10; 275 to 650 °C in optB88-vdW, though it's unlimited at a lower temperature. Only thresholds tell the two apart, so it may still rise in step with the dose. Up to 400 °C the film is etched as MoF4 in only some functionals (400 °C in RPBE), so that may be their error.", "rev-vdW-DF2": 523.0, "r²SCAN+rVV10": 448.0, "optB88-vdW": 423.0, "RPBE": 523.0}, {"member": "MoF6", "note": "With shared crowding, 548 K. At 325 °C rev-vdW-DF2 favours solid MoF3 after MoF6, by 0.07 eV an atom; and MoF3 after CH3CH2I, by 0.05 eV an atom. The model keeps such atoms on top, for another dose to remove, so a real film may be less pure, or that solid.", "rev-vdW-DF2": 523.0, "optB88-vdW": 548.0, "RPBE": 498.0}, {"member": "MoH2(EtCp)2", "note": "None up to 923 K in rev-vdW-DF2, r²SCAN+rVV10, optB88-vdW and RPBE. The cycles already deposit from 373 K in RPBE (solid Mo2C), and only the favouring of that solid keeps this from counting. How much of it would form wasn't calculated. As the precursor lands, a ligand already lets go of much of its hold on the metal, so its binding includes that, and its first barriers aren't those of the whole molecule. Whether a search finds such a form is partly chance, and can make similar precursors' binding differ by over 2 eV. The precursor's carbon has no sink in the model's main runs, so any that stays shuts the face, and limits the growth by assumption. A lack of deposition by the precursor alone, or a window's upper end, is therefore no sign that it's stable. In the other limit, if its carbon can also become graphite with no barrier, which may be too easy, the precursor alone first goes on depositing at 200 °C in rev-vdW-DF2. Only bare C atoms and chains become graphite, so any other fragments can jam the face, and delay that by over 100 K. Growth counts as self-limited at 150 to 225 and 625 to 650 °C in RPBE, though it's unlimited at a lower temperature. Only thresholds tell the two apart, so it may still rise in step with the dose. "}, {"member": "MoH2Cp2", "note": "None up to 923 K in rev-vdW-DF2, r²SCAN+rVV10, optB88-vdW and RPBE. The cycles already deposit from 898 K in optB88-vdW (solid MoC) and 748 K in RPBE (solid Mo2C), and only the favouring of that solid keeps this from counting. How much of it would form wasn't calculated. As the precursor lands, a ligand already lets go of much of its hold on the metal, so its binding includes that, and its first barriers aren't those of the whole molecule. Whether a search finds such a form is partly chance, and can make similar precursors' binding differ by over 2 eV. The precursor's carbon has no sink in the model's main runs, so any that stays shuts the face, and limits the growth by assumption. A lack of deposition by the precursor alone, or a window's upper end, is therefore no sign that it's stable. In the other limit, if its carbon can also become graphite with no barrier, which may be too easy, the precursor alone first goes on depositing at 75 °C in rev-vdW-DF2. Only bare C atoms and chains become graphite, so any other fragments can jam the face, and delay that by over 100 K."}, {"member": "MoHCp(CO)3", "note": "None up to 923 K in rev-vdW-DF2, r²SCAN+rVV10, optB88-vdW and RPBE. How much of it would form wasn't calculated. The precursor's carbon has no sink in the model's main runs, so any that stays shuts the face, and limits the growth by assumption. A lack of deposition by the precursor alone, or a window's upper end, is therefore no sign that it's stable. In the other limit, if its carbon can also become graphite with no barrier, which may be too easy, the precursor alone first goes on depositing at 250 °C in rev-vdW-DF2. Only bare C atoms and chains become graphite, so any other fragments can jam the face, and delay that by over 100 K."}, {"member": "MoI4", "note": "MoI3 leaves as fast as its vapour pressure in the model allows at 400 to 450 °C in rev-vdW-DF2; 425 to 525 °C in r²SCAN+rVV10; 425 to 475 °C in optB88-vdW. That rate is an upper bound, and the pressure can be several powers of ten off, so any etching, onset or end of growth there is unsure. In rev-vdW-DF2 MoI4's dose is over 10,000 times its vapour pressure at 50 to 75 °C, so it would probably just condense there. The model doesn't let it, so any growth there may be false.", "rev-vdW-DF2": 523.0, "optB88-vdW": 548.0, "RPBE": 448.0}, {"member": "MoO2(acac)2", "note": "None up to 923 K in rev-vdW-DF2, r²SCAN+rVV10, optB88-vdW and RPBE. The cycles already deposit from 923 K in rev-vdW-DF2 (solid MoC) and 873 K in optB88-vdW (solid C), and only the favouring of that solid keeps this from counting. How much of it would form wasn't calculated. The precursor's carbon has no sink in the model's main runs, so any that stays shuts the face, and limits the growth by assumption. A lack of deposition by the precursor alone, or a window's upper end, is therefore no sign that it's stable. In the other limit, if its carbon can also become graphite with no barrier, which may be too easy, the precursor alone first goes on depositing at 625 °C in rev-vdW-DF2. Only bare C atoms and chains become graphite, so any other fragments can jam the face, and delay that by over 100 K."}, {"member": "MoO2Br2", "note": "None up to 923 K in rev-vdW-DF2, r²SCAN+rVV10, optB88-vdW and RPBE. Near or below the simulated amounts of O*, DFT's layers rebuild the face or react, so their saturation is unsure, and a real face may go on reacting."}, {"member": "MoO2Cl2", "note": "None up to 923 K in rev-vdW-DF2, r²SCAN+rVV10, optB88-vdW and RPBE. Near or below the simulated amounts of O*, DFT's layers rebuild the face or react, so their saturation is unsure, and a real face may go on reacting."}, {"member": "MoO2F2", "note": "None up to 923 K in RPBE. With shared crowding, none. At 575 °C, in most or all of the last cycles, rev-vdW-DF2 favours solid MoO2 after MoO2F2, by 0.15 eV an atom. The model keeps such atoms on top, for another dose to remove, so a real film may be less pure, or that solid. At 575 °C in rev-vdW-DF2; 650 °C in r²SCAN+rVV10 the cycles don't settle, but swing, and their mean is given. Such swings need the model's uniform layer, and may not be real. Near or below the simulated amounts of O*, DFT's layers rebuild the face or react, so their saturation is unsure, and a real face may go on reacting.", "rev-vdW-DF2": 848.0, "r²SCAN+rVV10": 923.0, "optB88-vdW": 898.0}, {"member": "MoO2I2", "note": "None up to 923 K in rev-vdW-DF2, r²SCAN+rVV10, optB88-vdW and RPBE. In rev-vdW-DF2 MoO2I2's dose is over 10,000 times its vapour pressure at 50 to 75 °C, so it would probably just condense there. The model doesn't let it, so any growth there may be false. Near or below the simulated amounts of O*, DFT's layers rebuild the face or react, so their saturation is unsure, and a real face may go on reacting."}, {"member": "MoOCl3", "note": "None up to 923 K in r²SCAN+rVV10 and RPBE. MoCl3 or MoCl4 or MoOCl2 leaves as fast as its vapour pressure in the model allows at 50 to 150 and 350 to 375 °C in optB88-vdW. That rate is an upper bound, and the pressure can be several powers of ten off, so any etching, onset or end of growth there is unsure. Growth counts as self-limited at 425 to 650 °C in rev-vdW-DF2; 400 to 625 °C in optB88-vdW, though it's unlimited at a lower temperature. Only thresholds tell the two apart, so it may still rise in step with the dose. Up to 400 °C the film is etched as MoCl4 in only some functionals (375 to 400 °C in RPBE), so that may be their error. Up to 400 °C the film is etched as MoO2Cl2 in only some functionals (325 to 350 °C in RPBE), so that may be their error. Near or below the simulated amounts of O*, DFT's layers rebuild the face or react, so their saturation is unsure, and a real face may go on reacting.", "rev-vdW-DF2": 548.0}, {"member": "MoOCl4", "note": "None up to 923 K in rev-vdW-DF2, r²SCAN+rVV10, optB88-vdW and RPBE. Near or below the simulated amounts of O*, DFT's layers rebuild the face or react, so their saturation is unsure, and a real face may go on reacting."}, {"member": "MoOF4", "note": "At 350 °C rev-vdW-DF2 favours solid MoO2 after MoOF4, by 0.13 eV an atom; and MoO2 after CH3CH2I, by 0.07 eV an atom. The model keeps such atoms on top, for another dose to remove, so a real film may be less pure, or that solid. Up to 400 °C the film is etched as MoF4 in only some functionals (400 °C in RPBE), so that may be their error. Near or below the simulated amounts of O*, DFT's layers rebuild the face or react, so their saturation is unsure, and a real face may go on reacting.", "RPBE": 523.0}]}, {"quantity": "the lowest temperature at which the precursor by itself goes on depositing its metal, or a carbide, nitride, oxide or phosphide of it, in K", "methods_and_checks": ["Our own mean-field simulations of thermal ALD on one face of the film, every 25 °C from 50 to 650 °C, with rate constants from plane-wave DFT: rev-vdW-DF2's structures and vibrations, and each functional's single points. Doses are 10 Pa of the precursor for 2 s and 100 Pa of each co-reactant for 10 s. optB88-vdW is close kin to rev-vdW-DF2, and RPBE has no dispersion, which can give a molecule a false barrier to landing. The model has only the film's own surface and buries free carbon only where a quantity says so, so it can miss the decomposition that ends a real window. It assumes that by-products never return, so that an uphill cycle can run, that a dose of Si or B limits itself, and that just one layer of a compound film can react in a cycle, and mixes freely. It also assumes that H and a co-reactant's own species don't crowd the precursor's, though in DFT's layers they do. Many windows rest on that, so a note gives rev-vdW-DF2's value with shared crowding where it differs. Each cycle has its own list of steps, whose choice can change a carbon-bearing precursor's growth hundreds of times, and decide whether there is any. A full layer can jam, since a step's products need their whole size in it, which can give a false lack of growth. Growth can be very sensitive to those sizes: making one residue 7% smaller cut one cycle's a hundredfold, and giving fragments that differ only in H their own sizes, in place of one, moved some onsets by over 200 K, in several functionals alike. Growth counts as the film's where it's near its composition, the precursor doesn't go on depositing with its residues, and no one foreign solid stays favoured, with over one atom a nm² of its foreign elements on the face, through all the doses (in unlimited growth, the precursor's) of the last cycle, or of most of the last ones where they swing. One usually is after some dose, so a real film may be impure. Growth doesn't count as self-limited where a longer dose of the precursor, or of a co-reactant with Al or Zn, was found to raise the deposit steeply, to several layers. All four functionals put every checked deposition from a halide, a carbonyl or RuO4 too far uphill, by about half of its enthalpy's mean size, so a lack of growth, or etching, may be false even where they agree. This model missed our pass mark against published processes (70% of each outcome right, and temperatures within 50 K, better than guessing their median and 75% in order). So did an earlier version, whose cases guided its changes. It ran at its own doses, on flat faces, and is fitted to no case, but wasn't built blind to any. Growth counted, self-limited or not, at any temperature that the paper tried, unless one foreign solid stayed favoured. The figures are rev-vdW-DF2's. Its new cases are too few for a pass. Of 6 processes that grew the metal, it grew it in 3, but all of those are just old cases with one more dose. In 6 that grew an oxide or a nitride, it grew no metal, but nothing else either. For 7 precursors, its temperatures of decomposition were a mean 219 K from the published ones (42% of the absolute temperature; +162 K with its sign), or 120 K (23%; +40 K) if their carbon can become graphite, against 85 K for guessing their median. Many of the published ones are only upper bounds, and one is disputed. On the old cases, which are no test of the changes, it grew the metal in 19 of the 24 that did (RPBE in 4, and rev-vdW-DF2 in 2 if every adsorbate crowds every other), and wrongly in 3 of the 11 that didn't. It was off by 78 K (16%; +58 K) in 18 lowest reported temperatures of growth, against 47 K for guessing, and by 267 K (50%; +255 K) in 8 of decomposition, or 126 K (24%; +37 K) with graphite, against 86 K. Temperatures outside 50 to 650 °C count as those ends, and without graphite 9 of the 15 precursors didn't decompose below 650 °C. Most of the processes that grew the metal burn the ligands of Ru, Rh or Ir, and none confirms the model's growth from a chloride, or of a silicide or an aluminide. The model also missed our pass mark on published processes for Co, Cu, Ni, Pt, W and four nitrides, with no silicide or aluminide among them. They were listed beforehand, but the model was then changed after runs on closely related cycles, and a few weren't calculated. In rev-vdW-DF2 it grew the metal in 13 of 15 that did (7 if every adsorbate crowds every other, and 4 in RPBE), though two of those were only a Cu precursor's own decomposition. The count stayed at 13 until more of nitrogen's steps were added, which made it 14, but that came after these results had been seen, so the gain is no test. It grew the metal in just 2 of 12 more that had been set aside as poorer tests. It grew a conducting nitride in 2 of 10 that did, and only from 450 °C. Of 28 that gave an oxide, another nitride or nothing, it wrongly grew the conductor in 11 (4 with that crowding), and nothing in 14. With O₂ or O₃ as the only co-reactant, all 12 processes of Co, Cu, Ni and W really gave oxides, but it gave the metal in 7. It was off by a mean 122 K (23% of the absolute temperature; +89 K with its sign) in 11 lowest reported temperatures of growth, most of all on the nitrides, against 79 K for guessing their median. In 11 temperatures of decomposition, many only bounds and none on Cu or Ni, it was off by 264 K (51%; +264 K), or 135 K (26%; +84 K) with graphite, against 66 K. Those figures count as 650 °C the 2 that didn't grow below that, and the 7 that didn't decompose (1 with graphite)."], "members": [{"member": "Mo((CH3)3CN)2(N(CH3)2)2", "note": "No temperature can be given in rev-vdW-DF2, r²SCAN+rVV10, optB88-vdW and RPBE. The precursor's carbon has no sink in the model's main runs, so any that stays shuts the face, and limits the growth by assumption. A lack of deposition by the precursor alone, or a window's upper end, is therefore no sign that it's stable. In the other limit, if its carbon can also become graphite with no barrier, which may be too easy, the precursor alone first goes on depositing at 550 °C in rev-vdW-DF2. Only bare C atoms and chains become graphite, so any other fragments can jam the face, and delay that by over 100 K."}, {"member": "Mo((CH3)3CN)2Cl2", "note": "No temperature can be given in rev-vdW-DF2, r²SCAN+rVV10, optB88-vdW and RPBE. The precursor's carbon has no sink in the model's main runs, so any that stays shuts the face, and limits the growth by assumption. A lack of deposition by the precursor alone, or a window's upper end, is therefore no sign that it's stable. In the other limit, if its carbon can also become graphite with no barrier, which may be too easy, the precursor alone first goes on depositing at 625 °C in rev-vdW-DF2. Only bare C atoms and chains become graphite, so any other fragments can jam the face, and delay that by over 100 K."}, {"member": "Mo(C6H6)(CO)3", "note": "The precursor's carbon has no sink in the model's main runs, so any that stays shuts the face, and limits the growth by assumption. A lack of deposition by the precursor alone, or a window's upper end, is therefore no sign that it's stable. In the other limit, if its carbon can also become graphite with no barrier, which may be too easy, the precursor alone first goes on depositing at 225 °C in rev-vdW-DF2. Only bare C atoms and chains become graphite, so any other fragments can jam the face, and delay that by over 100 K.", "rev-vdW-DF2": 648.0, "optB88-vdW": 523.0, "RPBE": 398.0}, {"member": "Mo(C6H6)2", "note": "Perhaps lower in RPBE. At 75 °C in r²SCAN+rVV10 the deposit rises in step with the precursor's dose, though the precursor alone deposits almost nothing. That run has only the shared steps, and may crowd the precursor's own O, N or Si differently, so either result may be false. The precursor's carbon has no sink in the model's main runs, so any that stays shuts the face, and limits the growth by assumption. A lack of deposition by the precursor alone, or a window's upper end, is therefore no sign that it's stable. In the other limit, if its carbon can also become graphite with no barrier, which may be too easy, the precursor alone first goes on depositing at 150 °C in rev-vdW-DF2. Only bare C atoms and chains become graphite, so any other fragments can jam the face, and delay that by over 100 K."}, {"member": "Mo(CH2CHCH2)4", "note": "No temperature can be given in rev-vdW-DF2, r²SCAN+rVV10, optB88-vdW and RPBE. As the precursor lands, a ligand already lets go of much of its hold on the metal, so its binding includes that, and its first barriers aren't those of the whole molecule. Whether a search finds such a form is partly chance, and can make similar precursors' binding differ by over 2 eV. The precursor's carbon has no sink in the model's main runs, so any that stays shuts the face, and limits the growth by assumption. A lack of deposition by the precursor alone, or a window's upper end, is therefore no sign that it's stable. In the other limit, if its carbon can also become graphite with no barrier, which may be too easy, the precursor alone first goes on depositing at 225 °C in rev-vdW-DF2. Only bare C atoms and chains become graphite, so any other fragments can jam the face, and delay that by over 100 K."}, {"member": "Mo(CH2CHCH2)Cp(CO)2", "note": "No temperature can be given in rev-vdW-DF2, r²SCAN+rVV10, optB88-vdW and RPBE. As the precursor lands, a ligand already lets go of much of its hold on the metal, so its binding includes that, and its first barriers aren't those of the whole molecule. Whether a search finds such a form is partly chance, and can make similar precursors' binding differ by over 2 eV. The precursor's carbon has no sink in the model's main runs, so any that stays shuts the face, and limits the growth by assumption. A lack of deposition by the precursor alone, or a window's upper end, is therefore no sign that it's stable. In the other limit, if its carbon can also become graphite with no barrier, which may be too easy, the precursor alone first goes on depositing at 525 °C in rev-vdW-DF2. Only bare C atoms and chains become graphite, so any other fragments can jam the face, and delay that by over 100 K."}, {"member": "Mo(CH2CHCHCH2)3", "note": "No temperature can be given in rev-vdW-DF2, r²SCAN+rVV10, optB88-vdW and RPBE. As the precursor lands, a ligand already lets go of much of its hold on the metal, so its binding includes that, and its first barriers aren't those of the whole molecule. Whether a search finds such a form is partly chance, and can make similar precursors' binding differ by over 2 eV. The precursor's carbon has no sink in the model's main runs, so any that stays shuts the face, and limits the growth by assumption. A lack of deposition by the precursor alone, or a window's upper end, is therefore no sign that it's stable. In the other limit, if its carbon can also become graphite with no barrier, which may be too easy, the precursor alone first goes on depositing at 125 °C in rev-vdW-DF2. Only bare C atoms and chains become graphite, so any other fragments can jam the face, and delay that by over 100 K."}, {"member": "Mo(CO)6", "note": "Perhaps lower in RPBE. The precursor's carbon has no sink in the model's main runs, so any that stays shuts the face, and limits the growth by assumption. A lack of deposition by the precursor alone, or a window's upper end, is therefore no sign that it's stable. In the other limit, if its carbon can also become graphite with no barrier, which may be too easy, the precursor alone first goes on depositing at 125 °C in rev-vdW-DF2. Only bare C atoms and chains become graphite, so any other fragments can jam the face, and delay that by over 100 K.", "rev-vdW-DF2": 398.0, "r²SCAN+rVV10": 423.0, "optB88-vdW": 398.0}, {"member": "Mo(N(CH3)2)4", "note": "No temperature can be given in rev-vdW-DF2, r²SCAN+rVV10, optB88-vdW and RPBE. The precursor's carbon has no sink in the model's main runs, so any that stays shuts the face, and limits the growth by assumption. A lack of deposition by the precursor alone, or a window's upper end, is therefore no sign that it's stable. In the other limit, if its carbon can also become graphite with no barrier, which may be too easy, the precursor alone first goes on depositing at 525 °C in rev-vdW-DF2. Only bare C atoms and chains become graphite, so any other fragments can jam the face, and delay that by over 100 K."}, {"member": "Mo(PF3)6", "note": "None up to 923 K in rev-vdW-DF2, r²SCAN+rVV10, optB88-vdW and RPBE."}, {"member": "Mo(PhEt)2", "note": "No temperature can be given in r²SCAN+rVV10 and RPBE. With shared crowding, 873 K. The precursor's carbon has no sink in the model's main runs, so any that stays shuts the face, and limits the growth by assumption. A lack of deposition by the precursor alone, or a window's upper end, is therefore no sign that it's stable. In the other limit, if its carbon can also become graphite with no barrier, which may be too easy, the precursor alone first goes on depositing at 200 °C in rev-vdW-DF2. Only bare C atoms and chains become graphite, so any other fragments can jam the face, and delay that by over 100 K.", "rev-vdW-DF2": 923.0, "optB88-vdW": 898.0}, {"member": "Mo(PhMe)2", "note": "No temperature can be given in rev-vdW-DF2, r²SCAN+rVV10, optB88-vdW and RPBE. The precursor's carbon has no sink in the model's main runs, so any that stays shuts the face, and limits the growth by assumption. A lack of deposition by the precursor alone, or a window's upper end, is therefore no sign that it's stable. In the other limit, if its carbon can also become graphite with no barrier, which may be too easy, the precursor alone first goes on depositing at 100 °C in rev-vdW-DF2. Only bare C atoms and chains become graphite, so any other fragments can jam the face, and delay that by over 100 K."}, {"member": "Mo(acac)3", "note": "No temperature can be given in rev-vdW-DF2, r²SCAN+rVV10, optB88-vdW and RPBE. As the precursor lands, a ligand already lets go of much of its hold on the metal, so its binding includes that, and its first barriers aren't those of the whole molecule. Whether a search finds such a form is partly chance, and can make similar precursors' binding differ by over 2 eV. The precursor's carbon has no sink in the model's main runs, so any that stays shuts the face, and limits the growth by assumption. A lack of deposition by the precursor alone, or a window's upper end, is therefore no sign that it's stable. In the other limit, if its carbon can also become graphite with no barrier, which may be too easy, the precursor alone first goes on depositing at 625 °C in rev-vdW-DF2. Only bare C atoms and chains become graphite, so any other fragments can jam the face, and delay that by over 100 K."}, {"member": "MoBr4", "note": "None up to 923 K in RPBE.", "rev-vdW-DF2": 723.0, "r²SCAN+rVV10": 823.0, "optB88-vdW": 748.0}, {"member": "MoCl4", "note": "None up to 923 K in rev-vdW-DF2, r²SCAN+rVV10, optB88-vdW and RPBE."}, {"member": "MoCl5", "note": "None up to 923 K in rev-vdW-DF2, r²SCAN+rVV10, optB88-vdW and RPBE. MoCl4 leaves as fast as its vapour pressure in the model allows at 50 °C in optB88-vdW. That rate is an upper bound, and the pressure can be several powers of ten off, so any etching, onset or end of growth there is unsure."}, {"member": "MoCp(CO)2(NO)", "note": "No temperature can be given in rev-vdW-DF2, r²SCAN+rVV10, optB88-vdW and RPBE. The precursor's carbon has no sink in the model's main runs, so any that stays shuts the face, and limits the growth by assumption. A lack of deposition by the precursor alone, or a window's upper end, is therefore no sign that it's stable. In the other limit, if its carbon can also become graphite with no barrier, which may be too easy, the precursor alone first goes on depositing at 575 °C in rev-vdW-DF2. Only bare C atoms and chains become graphite, so any other fragments can jam the face, and delay that by over 100 K."}, {"member": "MoCp2Cl2", "note": "No temperature can be given in rev-vdW-DF2, r²SCAN+rVV10, optB88-vdW and RPBE. As the precursor lands, a ligand already lets go of much of its hold on the metal, so its binding includes that, and its first barriers aren't those of the whole molecule. Whether a search finds such a form is partly chance, and can make similar precursors' binding differ by over 2 eV. The precursor's carbon has no sink in the model's main runs, so any that stays shuts the face, and limits the growth by assumption. A lack of deposition by the precursor alone, or a window's upper end, is therefore no sign that it's stable. In the other limit, if its carbon can also become graphite with no barrier, which may be too easy, the precursor alone first goes on depositing at 400 °C in rev-vdW-DF2. Only bare C atoms and chains become graphite, so any other fragments can jam the face, and delay that by over 100 K."}, {"member": "MoF5", "note": "None up to 923 K in rev-vdW-DF2 and RPBE. MoF4 leaves as fast as its vapour pressure in the model allows at 100 °C in rev-vdW-DF2; 175 to 225 °C in r²SCAN+rVV10; 150 to 175 °C in optB88-vdW. That rate is an upper bound, and the pressure can be several powers of ten off, so any etching, onset or end of growth there is unsure.", "r²SCAN+rVV10": 448.0, "optB88-vdW": 423.0}, {"member": "MoF6", "note": "None up to 923 K in rev-vdW-DF2, r²SCAN+rVV10, optB88-vdW and RPBE."}, {"member": "MoH2(EtCp)2", "note": "No temperature can be given in rev-vdW-DF2, r²SCAN+rVV10 and optB88-vdW. As the precursor lands, a ligand already lets go of much of its hold on the metal, so its binding includes that, and its first barriers aren't those of the whole molecule. Whether a search finds such a form is partly chance, and can make similar precursors' binding differ by over 2 eV. The precursor's carbon has no sink in the model's main runs, so any that stays shuts the face, and limits the growth by assumption. A lack of deposition by the precursor alone, or a window's upper end, is therefore no sign that it's stable. In the other limit, if its carbon can also become graphite with no barrier, which may be too easy, the precursor alone first goes on depositing at 200 °C in rev-vdW-DF2. Only bare C atoms and chains become graphite, so any other fragments can jam the face, and delay that by over 100 K.", "RPBE": 398.0}, {"member": "MoH2Cp2", "note": "No temperature can be given in rev-vdW-DF2, r²SCAN+rVV10, optB88-vdW and RPBE. As the precursor lands, a ligand already lets go of much of its hold on the metal, so its binding includes that, and its first barriers aren't those of the whole molecule. Whether a search finds such a form is partly chance, and can make similar precursors' binding differ by over 2 eV. The precursor's carbon has no sink in the model's main runs, so any that stays shuts the face, and limits the growth by assumption. A lack of deposition by the precursor alone, or a window's upper end, is therefore no sign that it's stable. In the other limit, if its carbon can also become graphite with no barrier, which may be too easy, the precursor alone first goes on depositing at 75 °C in rev-vdW-DF2. Only bare C atoms and chains become graphite, so any other fragments can jam the face, and delay that by over 100 K."}, {"member": "MoHCp(CO)3", "note": "No temperature can be given in rev-vdW-DF2, r²SCAN+rVV10 and optB88-vdW. The precursor's carbon has no sink in the model's main runs, so any that stays shuts the face, and limits the growth by assumption. A lack of deposition by the precursor alone, or a window's upper end, is therefore no sign that it's stable. In the other limit, if its carbon can also become graphite with no barrier, which may be too easy, the precursor alone first goes on depositing at 250 °C in rev-vdW-DF2. Only bare C atoms and chains become graphite, so any other fragments can jam the face, and delay that by over 100 K.", "RPBE": 523.0}, {"member": "MoI4", "note": "MoI3 leaves as fast as its vapour pressure in the model allows at 400 to 425 °C in rev-vdW-DF2; 425 to 525 °C in r²SCAN+rVV10; 425 to 450 °C in optB88-vdW. That rate is an upper bound, and the pressure can be several powers of ten off, so any etching, onset or end of growth there is unsure. In rev-vdW-DF2 MoI4's dose is over 10,000 times its vapour pressure at 50 to 75 °C, so it would probably just condense there. The model doesn't let it, so any growth there may be false.", "rev-vdW-DF2": 523.0, "optB88-vdW": 548.0, "RPBE": 448.0}, {"member": "MoO2(acac)2", "note": "No temperature can be given in rev-vdW-DF2, r²SCAN+rVV10, optB88-vdW and RPBE. The precursor's carbon has no sink in the model's main runs, so any that stays shuts the face, and limits the growth by assumption. A lack of deposition by the precursor alone, or a window's upper end, is therefore no sign that it's stable. In the other limit, if its carbon can also become graphite with no barrier, which may be too easy, the precursor alone first goes on depositing at 625 °C in rev-vdW-DF2. Only bare C atoms and chains become graphite, so any other fragments can jam the face, and delay that by over 100 K."}, {"member": "MoO2Br2", "note": "None up to 923 K in rev-vdW-DF2, r²SCAN+rVV10, optB88-vdW and RPBE. Near or below the simulated amounts of O*, DFT's layers rebuild the face or react, so their saturation is unsure, and a real face may go on reacting."}, {"member": "MoO2Cl2", "note": "None up to 923 K in rev-vdW-DF2, r²SCAN+rVV10, optB88-vdW and RPBE. Near or below the simulated amounts of O*, DFT's layers rebuild the face or react, so their saturation is unsure, and a real face may go on reacting."}, {"member": "MoO2F2", "note": "None up to 923 K in rev-vdW-DF2, r²SCAN+rVV10, optB88-vdW and RPBE. Near or below the simulated amounts of O*, DFT's layers rebuild the face or react, so their saturation is unsure, and a real face may go on reacting."}, {"member": "MoO2I2", "note": "None up to 923 K in rev-vdW-DF2, r²SCAN+rVV10, optB88-vdW and RPBE. In rev-vdW-DF2 MoO2I2's dose is over 10,000 times its vapour pressure at 50 to 75 °C, so it would probably just condense there. The model doesn't let it, so any growth there may be false. Near or below the simulated amounts of O*, DFT's layers rebuild the face or react, so their saturation is unsure, and a real face may go on reacting."}, {"member": "MoOCl3", "note": "None up to 923 K in r²SCAN+rVV10, optB88-vdW and RPBE. MoCl3 or MoCl4 or MoOCl2 leaves as fast as its vapour pressure in the model allows at 50 to 150 and 350 to 375 °C in optB88-vdW. That rate is an upper bound, and the pressure can be several powers of ten off, so any etching, onset or end of growth there is unsure. Near or below the simulated amounts of O*, DFT's layers rebuild the face or react, so their saturation is unsure, and a real face may go on reacting.", "rev-vdW-DF2": 648.0}, {"member": "MoOCl4", "note": "None up to 923 K in rev-vdW-DF2, r²SCAN+rVV10, optB88-vdW and RPBE. Near or below the simulated amounts of O*, DFT's layers rebuild the face or react, so their saturation is unsure, and a real face may go on reacting."}, {"member": "MoOF4", "note": "None up to 923 K in rev-vdW-DF2, r²SCAN+rVV10, optB88-vdW and RPBE. Near or below the simulated amounts of O*, DFT's layers rebuild the face or react, so their saturation is unsure, and a real face may go on reacting."}]}, {"quantity": "the lowest temperature at which one dose of the precursor by itself leaves a C atom a nm² in broken ligands, in K", "methods_and_checks": ["Our own mean-field simulations of thermal ALD on one face of the film, every 25 °C from 50 to 650 °C, with rate constants from plane-wave DFT: rev-vdW-DF2's structures and vibrations, and each functional's single points. Doses are 10 Pa of the precursor for 2 s and 100 Pa of each co-reactant for 10 s. optB88-vdW is close kin to rev-vdW-DF2, and RPBE has no dispersion, which can give a molecule a false barrier to landing. The model has only the film's own surface and buries free carbon only where a quantity says so, so it can miss the decomposition that ends a real window. It assumes that by-products never return, so that an uphill cycle can run, that a dose of Si or B limits itself, and that just one layer of a compound film can react in a cycle, and mixes freely. It also assumes that H and a co-reactant's own species don't crowd the precursor's, though in DFT's layers they do. Many windows rest on that, so a note gives rev-vdW-DF2's value with shared crowding where it differs. Each cycle has its own list of steps, whose choice can change a carbon-bearing precursor's growth hundreds of times, and decide whether there is any. A full layer can jam, since a step's products need their whole size in it, which can give a false lack of growth. Growth can be very sensitive to those sizes: making one residue 7% smaller cut one cycle's a hundredfold, and giving fragments that differ only in H their own sizes, in place of one, moved some onsets by over 200 K, in several functionals alike. Growth counts as the film's where it's near its composition, the precursor doesn't go on depositing with its residues, and no one foreign solid stays favoured, with over one atom a nm² of its foreign elements on the face, through all the doses (in unlimited growth, the precursor's) of the last cycle, or of most of the last ones where they swing. One usually is after some dose, so a real film may be impure. Growth doesn't count as self-limited where a longer dose of the precursor, or of a co-reactant with Al or Zn, was found to raise the deposit steeply, to several layers. All four functionals put every checked deposition from a halide, a carbonyl or RuO4 too far uphill, by about half of its enthalpy's mean size, so a lack of growth, or etching, may be false even where they agree. This model missed our pass mark against published processes (70% of each outcome right, and temperatures within 50 K, better than guessing their median and 75% in order). So did an earlier version, whose cases guided its changes. It ran at its own doses, on flat faces, and is fitted to no case, but wasn't built blind to any. Growth counted, self-limited or not, at any temperature that the paper tried, unless one foreign solid stayed favoured. The figures are rev-vdW-DF2's. Its new cases are too few for a pass. Of 6 processes that grew the metal, it grew it in 3, but all of those are just old cases with one more dose. In 6 that grew an oxide or a nitride, it grew no metal, but nothing else either. For 7 precursors, its temperatures of decomposition were a mean 219 K from the published ones (42% of the absolute temperature; +162 K with its sign), or 120 K (23%; +40 K) if their carbon can become graphite, against 85 K for guessing their median. Many of the published ones are only upper bounds, and one is disputed. On the old cases, which are no test of the changes, it grew the metal in 19 of the 24 that did (RPBE in 4, and rev-vdW-DF2 in 2 if every adsorbate crowds every other), and wrongly in 3 of the 11 that didn't. It was off by 78 K (16%; +58 K) in 18 lowest reported temperatures of growth, against 47 K for guessing, and by 267 K (50%; +255 K) in 8 of decomposition, or 126 K (24%; +37 K) with graphite, against 86 K. Temperatures outside 50 to 650 °C count as those ends, and without graphite 9 of the 15 precursors didn't decompose below 650 °C. Most of the processes that grew the metal burn the ligands of Ru, Rh or Ir, and none confirms the model's growth from a chloride, or of a silicide or an aluminide. The model also missed our pass mark on published processes for Co, Cu, Ni, Pt, W and four nitrides, with no silicide or aluminide among them. They were listed beforehand, but the model was then changed after runs on closely related cycles, and a few weren't calculated. In rev-vdW-DF2 it grew the metal in 13 of 15 that did (7 if every adsorbate crowds every other, and 4 in RPBE), though two of those were only a Cu precursor's own decomposition. The count stayed at 13 until more of nitrogen's steps were added, which made it 14, but that came after these results had been seen, so the gain is no test. It grew the metal in just 2 of 12 more that had been set aside as poorer tests. It grew a conducting nitride in 2 of 10 that did, and only from 450 °C. Of 28 that gave an oxide, another nitride or nothing, it wrongly grew the conductor in 11 (4 with that crowding), and nothing in 14. With O₂ or O₃ as the only co-reactant, all 12 processes of Co, Cu, Ni and W really gave oxides, but it gave the metal in 7. It was off by a mean 122 K (23% of the absolute temperature; +89 K with its sign) in 11 lowest reported temperatures of growth, most of all on the nitrides, against 79 K for guessing their median. In 11 temperatures of decomposition, many only bounds and none on Cu or Ni, it was off by 264 K (51%; +264 K), or 135 K (26%; +84 K) with graphite, against 66 K. Those figures count as 650 °C the 2 that didn't grow below that, and the 7 that didn't decompose (1 with graphite)."], "members": [{"member": "Mo((CH3)3CN)2(N(CH3)2)2", "note": "None up to 923 K in RPBE. Perhaps lower in rev-vdW-DF2, r²SCAN+rVV10 and optB88-vdW. The precursor's carbon has no sink in the model's main runs, so any that stays shuts the face, and limits the growth by assumption. A lack of deposition by the precursor alone, or a window's upper end, is therefore no sign that it's stable. In the other limit, if its carbon can also become graphite with no barrier, which may be too easy, the precursor alone first goes on depositing at 550 °C in rev-vdW-DF2. Only bare C atoms and chains become graphite, so any other fragments can jam the face, and delay that by over 100 K."}, {"member": "Mo((CH3)3CN)2Cl2", "note": "Perhaps lower in rev-vdW-DF2, r²SCAN+rVV10, optB88-vdW and RPBE. The precursor's carbon has no sink in the model's main runs, so any that stays shuts the face, and limits the growth by assumption. A lack of deposition by the precursor alone, or a window's upper end, is therefore no sign that it's stable. In the other limit, if its carbon can also become graphite with no barrier, which may be too easy, the precursor alone first goes on depositing at 625 °C in rev-vdW-DF2. Only bare C atoms and chains become graphite, so any other fragments can jam the face, and delay that by over 100 K."}, {"member": "Mo(C6H6)(CO)3", "note": "The precursor's carbon has no sink in the model's main runs, so any that stays shuts the face, and limits the growth by assumption. A lack of deposition by the precursor alone, or a window's upper end, is therefore no sign that it's stable. In the other limit, if its carbon can also become graphite with no barrier, which may be too easy, the precursor alone first goes on depositing at 225 °C in rev-vdW-DF2. Only bare C atoms and chains become graphite, so any other fragments can jam the face, and delay that by over 100 K.", "rev-vdW-DF2": 473.0, "r²SCAN+rVV10": 498.0, "optB88-vdW": 473.0, "RPBE": 373.0}, {"member": "Mo(C6H6)2", "note": "Perhaps lower in rev-vdW-DF2, r²SCAN+rVV10, optB88-vdW and RPBE. At 75 °C in r²SCAN+rVV10 the deposit rises in step with the precursor's dose, though the precursor alone deposits almost nothing. That run has only the shared steps, and may crowd the precursor's own O, N or Si differently, so either result may be false. The precursor's carbon has no sink in the model's main runs, so any that stays shuts the face, and limits the growth by assumption. A lack of deposition by the precursor alone, or a window's upper end, is therefore no sign that it's stable. In the other limit, if its carbon can also become graphite with no barrier, which may be too easy, the precursor alone first goes on depositing at 150 °C in rev-vdW-DF2. Only bare C atoms and chains become graphite, so any other fragments can jam the face, and delay that by over 100 K."}, {"member": "Mo(CH2CHCH2)4", "note": "Perhaps lower in rev-vdW-DF2, r²SCAN+rVV10, optB88-vdW and RPBE. As the precursor lands, a ligand already lets go of much of its hold on the metal, so its binding includes that, and its first barriers aren't those of the whole molecule. Whether a search finds such a form is partly chance, and can make similar precursors' binding differ by over 2 eV. The precursor's carbon has no sink in the model's main runs, so any that stays shuts the face, and limits the growth by assumption. A lack of deposition by the precursor alone, or a window's upper end, is therefore no sign that it's stable. In the other limit, if its carbon can also become graphite with no barrier, which may be too easy, the precursor alone first goes on depositing at 225 °C in rev-vdW-DF2. Only bare C atoms and chains become graphite, so any other fragments can jam the face, and delay that by over 100 K."}, {"member": "Mo(CH2CHCH2)Cp(CO)2", "note": "Perhaps lower in rev-vdW-DF2, r²SCAN+rVV10, optB88-vdW and RPBE. As the precursor lands, a ligand already lets go of much of its hold on the metal, so its binding includes that, and its first barriers aren't those of the whole molecule. Whether a search finds such a form is partly chance, and can make similar precursors' binding differ by over 2 eV. The precursor's carbon has no sink in the model's main runs, so any that stays shuts the face, and limits the growth by assumption. A lack of deposition by the precursor alone, or a window's upper end, is therefore no sign that it's stable. In the other limit, if its carbon can also become graphite with no barrier, which may be too easy, the precursor alone first goes on depositing at 525 °C in rev-vdW-DF2. Only bare C atoms and chains become graphite, so any other fragments can jam the face, and delay that by over 100 K."}, {"member": "Mo(CH2CHCHCH2)3", "note": "Perhaps lower in rev-vdW-DF2, r²SCAN+rVV10, optB88-vdW and RPBE. As the precursor lands, a ligand already lets go of much of its hold on the metal, so its binding includes that, and its first barriers aren't those of the whole molecule. Whether a search finds such a form is partly chance, and can make similar precursors' binding differ by over 2 eV. The precursor's carbon has no sink in the model's main runs, so any that stays shuts the face, and limits the growth by assumption. A lack of deposition by the precursor alone, or a window's upper end, is therefore no sign that it's stable. In the other limit, if its carbon can also become graphite with no barrier, which may be too easy, the precursor alone first goes on depositing at 125 °C in rev-vdW-DF2. Only bare C atoms and chains become graphite, so any other fragments can jam the face, and delay that by over 100 K."}, {"member": "Mo(CO)6", "note": "The precursor's carbon has no sink in the model's main runs, so any that stays shuts the face, and limits the growth by assumption. A lack of deposition by the precursor alone, or a window's upper end, is therefore no sign that it's stable. In the other limit, if its carbon can also become graphite with no barrier, which may be too easy, the precursor alone first goes on depositing at 125 °C in rev-vdW-DF2. Only bare C atoms and chains become graphite, so any other fragments can jam the face, and delay that by over 100 K.", "rev-vdW-DF2": 473.0, "r²SCAN+rVV10": 523.0, "optB88-vdW": 448.0, "RPBE": 398.0}, {"member": "Mo(N(CH3)2)4", "note": "Perhaps lower in rev-vdW-DF2, r²SCAN+rVV10, optB88-vdW and RPBE. The precursor's carbon has no sink in the model's main runs, so any that stays shuts the face, and limits the growth by assumption. A lack of deposition by the precursor alone, or a window's upper end, is therefore no sign that it's stable. In the other limit, if its carbon can also become graphite with no barrier, which may be too easy, the precursor alone first goes on depositing at 525 °C in rev-vdW-DF2. Only bare C atoms and chains become graphite, so any other fragments can jam the face, and delay that by over 100 K."}, {"member": "Mo(PhEt)2", "note": "None up to 923 K in RPBE. Perhaps lower in rev-vdW-DF2, r²SCAN+rVV10 and optB88-vdW. The precursor's carbon has no sink in the model's main runs, so any that stays shuts the face, and limits the growth by assumption. A lack of deposition by the precursor alone, or a window's upper end, is therefore no sign that it's stable. In the other limit, if its carbon can also become graphite with no barrier, which may be too easy, the precursor alone first goes on depositing at 200 °C in rev-vdW-DF2. Only bare C atoms and chains become graphite, so any other fragments can jam the face, and delay that by over 100 K."}, {"member": "Mo(PhMe)2", "note": "None up to 923 K in RPBE. Perhaps lower in rev-vdW-DF2, r²SCAN+rVV10 and optB88-vdW. The precursor's carbon has no sink in the model's main runs, so any that stays shuts the face, and limits the growth by assumption. A lack of deposition by the precursor alone, or a window's upper end, is therefore no sign that it's stable. In the other limit, if its carbon can also become graphite with no barrier, which may be too easy, the precursor alone first goes on depositing at 100 °C in rev-vdW-DF2. Only bare C atoms and chains become graphite, so any other fragments can jam the face, and delay that by over 100 K."}, {"member": "Mo(acac)3", "note": "Perhaps lower in RPBE. With shared crowding, 373 K. As the precursor lands, a ligand already lets go of much of its hold on the metal, so its binding includes that, and its first barriers aren't those of the whole molecule. Whether a search finds such a form is partly chance, and can make similar precursors' binding differ by over 2 eV. The precursor's carbon has no sink in the model's main runs, so any that stays shuts the face, and limits the growth by assumption. A lack of deposition by the precursor alone, or a window's upper end, is therefore no sign that it's stable. In the other limit, if its carbon can also become graphite with no barrier, which may be too easy, the precursor alone first goes on depositing at 625 °C in rev-vdW-DF2. Only bare C atoms and chains become graphite, so any other fragments can jam the face, and delay that by over 100 K.", "r²SCAN+rVV10": 423.0}, {"member": "MoCp(CO)2(NO)", "note": "With shared crowding, 698 K. The precursor's carbon has no sink in the model's main runs, so any that stays shuts the face, and limits the growth by assumption. A lack of deposition by the precursor alone, or a window's upper end, is therefore no sign that it's stable. In the other limit, if its carbon can also become graphite with no barrier, which may be too easy, the precursor alone first goes on depositing at 575 °C in rev-vdW-DF2. Only bare C atoms and chains become graphite, so any other fragments can jam the face, and delay that by over 100 K.", "rev-vdW-DF2": 673.0, "r²SCAN+rVV10": 723.0, "optB88-vdW": 698.0, "RPBE": 648.0}, {"member": "MoCp2Cl2", "note": "Perhaps lower in rev-vdW-DF2, r²SCAN+rVV10, optB88-vdW and RPBE. As the precursor lands, a ligand already lets go of much of its hold on the metal, so its binding includes that, and its first barriers aren't those of the whole molecule. Whether a search finds such a form is partly chance, and can make similar precursors' binding differ by over 2 eV. The precursor's carbon has no sink in the model's main runs, so any that stays shuts the face, and limits the growth by assumption. A lack of deposition by the precursor alone, or a window's upper end, is therefore no sign that it's stable. In the other limit, if its carbon can also become graphite with no barrier, which may be too easy, the precursor alone first goes on depositing at 400 °C in rev-vdW-DF2. Only bare C atoms and chains become graphite, so any other fragments can jam the face, and delay that by over 100 K."}, {"member": "MoH2(EtCp)2", "note": "Perhaps lower in rev-vdW-DF2, r²SCAN+rVV10, optB88-vdW and RPBE. As the precursor lands, a ligand already lets go of much of its hold on the metal, so its binding includes that, and its first barriers aren't those of the whole molecule. Whether a search finds such a form is partly chance, and can make similar precursors' binding differ by over 2 eV. The precursor's carbon has no sink in the model's main runs, so any that stays shuts the face, and limits the growth by assumption. A lack of deposition by the precursor alone, or a window's upper end, is therefore no sign that it's stable. In the other limit, if its carbon can also become graphite with no barrier, which may be too easy, the precursor alone first goes on depositing at 200 °C in rev-vdW-DF2. Only bare C atoms and chains become graphite, so any other fragments can jam the face, and delay that by over 100 K."}, {"member": "MoH2Cp2", "note": "Perhaps lower in rev-vdW-DF2, r²SCAN+rVV10, optB88-vdW and RPBE. As the precursor lands, a ligand already lets go of much of its hold on the metal, so its binding includes that, and its first barriers aren't those of the whole molecule. Whether a search finds such a form is partly chance, and can make similar precursors' binding differ by over 2 eV. The precursor's carbon has no sink in the model's main runs, so any that stays shuts the face, and limits the growth by assumption. A lack of deposition by the precursor alone, or a window's upper end, is therefore no sign that it's stable. In the other limit, if its carbon can also become graphite with no barrier, which may be too easy, the precursor alone first goes on depositing at 75 °C in rev-vdW-DF2. Only bare C atoms and chains become graphite, so any other fragments can jam the face, and delay that by over 100 K."}, {"member": "MoHCp(CO)3", "note": "With shared crowding, 473 K. The precursor's carbon has no sink in the model's main runs, so any that stays shuts the face, and limits the growth by assumption. A lack of deposition by the precursor alone, or a window's upper end, is therefore no sign that it's stable. In the other limit, if its carbon can also become graphite with no barrier, which may be too easy, the precursor alone first goes on depositing at 250 °C in rev-vdW-DF2. Only bare C atoms and chains become graphite, so any other fragments can jam the face, and delay that by over 100 K.", "rev-vdW-DF2": 523.0, "r²SCAN+rVV10": 548.0, "optB88-vdW": 498.0, "RPBE": 448.0}, {"member": "MoO2(acac)2", "note": "Perhaps lower in rev-vdW-DF2, r²SCAN+rVV10, optB88-vdW and RPBE. The precursor's carbon has no sink in the model's main runs, so any that stays shuts the face, and limits the growth by assumption. A lack of deposition by the precursor alone, or a window's upper end, is therefore no sign that it's stable. In the other limit, if its carbon can also become graphite with no barrier, which may be too easy, the precursor alone first goes on depositing at 625 °C in rev-vdW-DF2. Only bare C atoms and chains become graphite, so any other fragments can jam the face, and delay that by over 100 K."}]}, {"quantity": "the lowest temperature at which the precursor by itself goes on depositing if its carbon can also become graphite with no barrier, in K", "methods_and_checks": ["Our own mean-field simulations of thermal ALD on one face of the film, every 25 °C from 50 to 650 °C, with rate constants from plane-wave DFT: rev-vdW-DF2's structures and vibrations, and each functional's single points. Doses are 10 Pa of the precursor for 2 s and 100 Pa of each co-reactant for 10 s. optB88-vdW is close kin to rev-vdW-DF2, and RPBE has no dispersion, which can give a molecule a false barrier to landing. The model has only the film's own surface and buries free carbon only where a quantity says so, so it can miss the decomposition that ends a real window. It assumes that by-products never return, so that an uphill cycle can run, that a dose of Si or B limits itself, and that just one layer of a compound film can react in a cycle, and mixes freely. It also assumes that H and a co-reactant's own species don't crowd the precursor's, though in DFT's layers they do. Many windows rest on that, so a note gives rev-vdW-DF2's value with shared crowding where it differs. Each cycle has its own list of steps, whose choice can change a carbon-bearing precursor's growth hundreds of times, and decide whether there is any. A full layer can jam, since a step's products need their whole size in it, which can give a false lack of growth. Growth can be very sensitive to those sizes: making one residue 7% smaller cut one cycle's a hundredfold, and giving fragments that differ only in H their own sizes, in place of one, moved some onsets by over 200 K, in several functionals alike. Growth counts as the film's where it's near its composition, the precursor doesn't go on depositing with its residues, and no one foreign solid stays favoured, with over one atom a nm² of its foreign elements on the face, through all the doses (in unlimited growth, the precursor's) of the last cycle, or of most of the last ones where they swing. One usually is after some dose, so a real film may be impure. Growth doesn't count as self-limited where a longer dose of the precursor, or of a co-reactant with Al or Zn, was found to raise the deposit steeply, to several layers. All four functionals put every checked deposition from a halide, a carbonyl or RuO4 too far uphill, by about half of its enthalpy's mean size, so a lack of growth, or etching, may be false even where they agree. This model missed our pass mark against published processes (70% of each outcome right, and temperatures within 50 K, better than guessing their median and 75% in order). So did an earlier version, whose cases guided its changes. It ran at its own doses, on flat faces, and is fitted to no case, but wasn't built blind to any. Growth counted, self-limited or not, at any temperature that the paper tried, unless one foreign solid stayed favoured. The figures are rev-vdW-DF2's. Its new cases are too few for a pass. Of 6 processes that grew the metal, it grew it in 3, but all of those are just old cases with one more dose. In 6 that grew an oxide or a nitride, it grew no metal, but nothing else either. For 7 precursors, its temperatures of decomposition were a mean 219 K from the published ones (42% of the absolute temperature; +162 K with its sign), or 120 K (23%; +40 K) if their carbon can become graphite, against 85 K for guessing their median. Many of the published ones are only upper bounds, and one is disputed. On the old cases, which are no test of the changes, it grew the metal in 19 of the 24 that did (RPBE in 4, and rev-vdW-DF2 in 2 if every adsorbate crowds every other), and wrongly in 3 of the 11 that didn't. It was off by 78 K (16%; +58 K) in 18 lowest reported temperatures of growth, against 47 K for guessing, and by 267 K (50%; +255 K) in 8 of decomposition, or 126 K (24%; +37 K) with graphite, against 86 K. Temperatures outside 50 to 650 °C count as those ends, and without graphite 9 of the 15 precursors didn't decompose below 650 °C. Most of the processes that grew the metal burn the ligands of Ru, Rh or Ir, and none confirms the model's growth from a chloride, or of a silicide or an aluminide. The model also missed our pass mark on published processes for Co, Cu, Ni, Pt, W and four nitrides, with no silicide or aluminide among them. They were listed beforehand, but the model was then changed after runs on closely related cycles, and a few weren't calculated. In rev-vdW-DF2 it grew the metal in 13 of 15 that did (7 if every adsorbate crowds every other, and 4 in RPBE), though two of those were only a Cu precursor's own decomposition. The count stayed at 13 until more of nitrogen's steps were added, which made it 14, but that came after these results had been seen, so the gain is no test. It grew the metal in just 2 of 12 more that had been set aside as poorer tests. It grew a conducting nitride in 2 of 10 that did, and only from 450 °C. Of 28 that gave an oxide, another nitride or nothing, it wrongly grew the conductor in 11 (4 with that crowding), and nothing in 14. With O₂ or O₃ as the only co-reactant, all 12 processes of Co, Cu, Ni and W really gave oxides, but it gave the metal in 7. It was off by a mean 122 K (23% of the absolute temperature; +89 K with its sign) in 11 lowest reported temperatures of growth, most of all on the nitrides, against 79 K for guessing their median. In 11 temperatures of decomposition, many only bounds and none on Cu or Ni, it was off by 264 K (51%; +264 K), or 135 K (26%; +84 K) with graphite, against 66 K. Those figures count as 650 °C the 2 that didn't grow below that, and the 7 that didn't decompose (1 with graphite)."], "members": [{"member": "Mo((CH3)3CN)2(N(CH3)2)2", "note": "No temperature can be given in RPBE. The precursor's carbon has no sink in the model's main runs, so any that stays shuts the face, and limits the growth by assumption. A lack of deposition by the precursor alone, or a window's upper end, is therefore no sign that it's stable. In the other limit, if its carbon can also become graphite with no barrier, which may be too easy, the precursor alone first goes on depositing at 550 °C in rev-vdW-DF2. Only bare C atoms and chains become graphite, so any other fragments can jam the face, and delay that by over 100 K.", "rev-vdW-DF2": 823.0, "r²SCAN+rVV10": 873.0, "optB88-vdW": 823.0}, {"member": "Mo((CH3)3CN)2Cl2", "note": "No temperature can be given in RPBE. With shared crowding, none. The precursor's carbon has no sink in the model's main runs, so any that stays shuts the face, and limits the growth by assumption. A lack of deposition by the precursor alone, or a window's upper end, is therefore no sign that it's stable. In the other limit, if its carbon can also become graphite with no barrier, which may be too easy, the precursor alone first goes on depositing at 625 °C in rev-vdW-DF2. Only bare C atoms and chains become graphite, so any other fragments can jam the face, and delay that by over 100 K.", "rev-vdW-DF2": 898.0, "r²SCAN+rVV10": 873.0, "optB88-vdW": 898.0}, {"member": "Mo(C6H6)(CO)3", "note": "The precursor's carbon has no sink in the model's main runs, so any that stays shuts the face, and limits the growth by assumption. A lack of deposition by the precursor alone, or a window's upper end, is therefore no sign that it's stable. In the other limit, if its carbon can also become graphite with no barrier, which may be too easy, the precursor alone first goes on depositing at 225 °C in rev-vdW-DF2. Only bare C atoms and chains become graphite, so any other fragments can jam the face, and delay that by over 100 K.", "rev-vdW-DF2": 498.0, "r²SCAN+rVV10": 523.0, "optB88-vdW": 498.0, "RPBE": 373.0}, {"member": "Mo(C6H6)2", "note": "Perhaps lower in RPBE. At 75 °C in r²SCAN+rVV10 the deposit rises in step with the precursor's dose, though the precursor alone deposits almost nothing. That run has only the shared steps, and may crowd the precursor's own O, N or Si differently, so either result may be false. The precursor's carbon has no sink in the model's main runs, so any that stays shuts the face, and limits the growth by assumption. A lack of deposition by the precursor alone, or a window's upper end, is therefore no sign that it's stable. In the other limit, if its carbon can also become graphite with no barrier, which may be too easy, the precursor alone first goes on depositing at 150 °C in rev-vdW-DF2. Only bare C atoms and chains become graphite, so any other fragments can jam the face, and delay that by over 100 K.", "rev-vdW-DF2": 423.0, "r²SCAN+rVV10": 423.0, "optB88-vdW": 423.0}, {"member": "Mo(CH2CHCH2)4", "note": "As the precursor lands, a ligand already lets go of much of its hold on the metal, so its binding includes that, and its first barriers aren't those of the whole molecule. Whether a search finds such a form is partly chance, and can make similar precursors' binding differ by over 2 eV. The precursor's carbon has no sink in the model's main runs, so any that stays shuts the face, and limits the growth by assumption. A lack of deposition by the precursor alone, or a window's upper end, is therefore no sign that it's stable. In the other limit, if its carbon can also become graphite with no barrier, which may be too easy, the precursor alone first goes on depositing at 225 °C in rev-vdW-DF2. Only bare C atoms and chains become graphite, so any other fragments can jam the face, and delay that by over 100 K.", "rev-vdW-DF2": 498.0, "r²SCAN+rVV10": 523.0, "optB88-vdW": 448.0, "RPBE": 448.0}, {"member": "Mo(CH2CHCH2)Cp(CO)2", "note": "With shared crowding, 748 K. As the precursor lands, a ligand already lets go of much of its hold on the metal, so its binding includes that, and its first barriers aren't those of the whole molecule. Whether a search finds such a form is partly chance, and can make similar precursors' binding differ by over 2 eV. The precursor's carbon has no sink in the model's main runs, so any that stays shuts the face, and limits the growth by assumption. A lack of deposition by the precursor alone, or a window's upper end, is therefore no sign that it's stable. In the other limit, if its carbon can also become graphite with no barrier, which may be too easy, the precursor alone first goes on depositing at 525 °C in rev-vdW-DF2. Only bare C atoms and chains become graphite, so any other fragments can jam the face, and delay that by over 100 K.", "rev-vdW-DF2": 798.0, "r²SCAN+rVV10": 873.0, "optB88-vdW": 823.0}, {"member": "Mo(CH2CHCHCH2)3", "note": "As the precursor lands, a ligand already lets go of much of its hold on the metal, so its binding includes that, and its first barriers aren't those of the whole molecule. Whether a search finds such a form is partly chance, and can make similar precursors' binding differ by over 2 eV. The precursor's carbon has no sink in the model's main runs, so any that stays shuts the face, and limits the growth by assumption. A lack of deposition by the precursor alone, or a window's upper end, is therefore no sign that it's stable. In the other limit, if its carbon can also become graphite with no barrier, which may be too easy, the precursor alone first goes on depositing at 125 °C in rev-vdW-DF2. Only bare C atoms and chains become graphite, so any other fragments can jam the face, and delay that by over 100 K.", "rev-vdW-DF2": 398.0, "r²SCAN+rVV10": 423.0}, {"member": "Mo(CO)6", "note": "Perhaps lower in RPBE. The precursor's carbon has no sink in the model's main runs, so any that stays shuts the face, and limits the growth by assumption. A lack of deposition by the precursor alone, or a window's upper end, is therefore no sign that it's stable. In the other limit, if its carbon can also become graphite with no barrier, which may be too easy, the precursor alone first goes on depositing at 125 °C in rev-vdW-DF2. Only bare C atoms and chains become graphite, so any other fragments can jam the face, and delay that by over 100 K.", "rev-vdW-DF2": 398.0, "r²SCAN+rVV10": 423.0, "optB88-vdW": 398.0}, {"member": "Mo(N(CH3)2)4", "note": "No temperature can be given in RPBE. The precursor's carbon has no sink in the model's main runs, so any that stays shuts the face, and limits the growth by assumption. A lack of deposition by the precursor alone, or a window's upper end, is therefore no sign that it's stable. In the other limit, if its carbon can also become graphite with no barrier, which may be too easy, the precursor alone first goes on depositing at 525 °C in rev-vdW-DF2. Only bare C atoms and chains become graphite, so any other fragments can jam the face, and delay that by over 100 K.", "rev-vdW-DF2": 798.0, "r²SCAN+rVV10": 848.0, "optB88-vdW": 798.0}, {"member": "Mo(PhEt)2", "note": "No temperature can be given in RPBE. The precursor's carbon has no sink in the model's main runs, so any that stays shuts the face, and limits the growth by assumption. A lack of deposition by the precursor alone, or a window's upper end, is therefore no sign that it's stable. In the other limit, if its carbon can also become graphite with no barrier, which may be too easy, the precursor alone first goes on depositing at 200 °C in rev-vdW-DF2. Only bare C atoms and chains become graphite, so any other fragments can jam the face, and delay that by over 100 K.", "rev-vdW-DF2": 473.0, "r²SCAN+rVV10": 523.0, "optB88-vdW": 473.0}, {"member": "Mo(PhMe)2", "note": "No temperature can be given in RPBE. The precursor's carbon has no sink in the model's main runs, so any that stays shuts the face, and limits the growth by assumption. A lack of deposition by the precursor alone, or a window's upper end, is therefore no sign that it's stable. In the other limit, if its carbon can also become graphite with no barrier, which may be too easy, the precursor alone first goes on depositing at 100 °C in rev-vdW-DF2. Only bare C atoms and chains become graphite, so any other fragments can jam the face, and delay that by over 100 K.", "rev-vdW-DF2": 373.0, "r²SCAN+rVV10": 373.0, "optB88-vdW": 373.0}, {"member": "Mo(acac)3", "note": "No temperature can be given in r²SCAN+rVV10 and RPBE. As the precursor lands, a ligand already lets go of much of its hold on the metal, so its binding includes that, and its first barriers aren't those of the whole molecule. Whether a search finds such a form is partly chance, and can make similar precursors' binding differ by over 2 eV. The precursor's carbon has no sink in the model's main runs, so any that stays shuts the face, and limits the growth by assumption. A lack of deposition by the precursor alone, or a window's upper end, is therefore no sign that it's stable. In the other limit, if its carbon can also become graphite with no barrier, which may be too easy, the precursor alone first goes on depositing at 625 °C in rev-vdW-DF2. Only bare C atoms and chains become graphite, so any other fragments can jam the face, and delay that by over 100 K.", "rev-vdW-DF2": 898.0, "optB88-vdW": 898.0}, {"member": "MoCp(CO)2(NO)", "note": "The precursor's carbon has no sink in the model's main runs, so any that stays shuts the face, and limits the growth by assumption. A lack of deposition by the precursor alone, or a window's upper end, is therefore no sign that it's stable. In the other limit, if its carbon can also become graphite with no barrier, which may be too easy, the precursor alone first goes on depositing at 575 °C in rev-vdW-DF2. Only bare C atoms and chains become graphite, so any other fragments can jam the face, and delay that by over 100 K.", "rev-vdW-DF2": 848.0, "r²SCAN+rVV10": 923.0, "optB88-vdW": 823.0, "RPBE": 873.0}, {"member": "MoCp2Cl2", "note": "As the precursor lands, a ligand already lets go of much of its hold on the metal, so its binding includes that, and its first barriers aren't those of the whole molecule. Whether a search finds such a form is partly chance, and can make similar precursors' binding differ by over 2 eV. The precursor's carbon has no sink in the model's main runs, so any that stays shuts the face, and limits the growth by assumption. A lack of deposition by the precursor alone, or a window's upper end, is therefore no sign that it's stable. In the other limit, if its carbon can also become graphite with no barrier, which may be too easy, the precursor alone first goes on depositing at 400 °C in rev-vdW-DF2. Only bare C atoms and chains become graphite, so any other fragments can jam the face, and delay that by over 100 K.", "rev-vdW-DF2": 673.0, "r²SCAN+rVV10": 548.0, "optB88-vdW": 673.0, "RPBE": 698.0}, {"member": "MoH2(EtCp)2", "note": "As the precursor lands, a ligand already lets go of much of its hold on the metal, so its binding includes that, and its first barriers aren't those of the whole molecule. Whether a search finds such a form is partly chance, and can make similar precursors' binding differ by over 2 eV. The precursor's carbon has no sink in the model's main runs, so any that stays shuts the face, and limits the growth by assumption. A lack of deposition by the precursor alone, or a window's upper end, is therefore no sign that it's stable. In the other limit, if its carbon can also become graphite with no barrier, which may be too easy, the precursor alone first goes on depositing at 200 °C in rev-vdW-DF2. Only bare C atoms and chains become graphite, so any other fragments can jam the face, and delay that by over 100 K.", "rev-vdW-DF2": 473.0, "r²SCAN+rVV10": 498.0, "optB88-vdW": 473.0, "RPBE": 423.0}, {"member": "MoH2Cp2", "note": "With shared crowding, 473 K. As the precursor lands, a ligand already lets go of much of its hold on the metal, so its binding includes that, and its first barriers aren't those of the whole molecule. Whether a search finds such a form is partly chance, and can make similar precursors' binding differ by over 2 eV. The precursor's carbon has no sink in the model's main runs, so any that stays shuts the face, and limits the growth by assumption. A lack of deposition by the precursor alone, or a window's upper end, is therefore no sign that it's stable. In the other limit, if its carbon can also become graphite with no barrier, which may be too easy, the precursor alone first goes on depositing at 75 °C in rev-vdW-DF2. Only bare C atoms and chains become graphite, so any other fragments can jam the face, and delay that by over 100 K.", "r²SCAN+rVV10": 373.0, "optB88-vdW": 448.0, "RPBE": 373.0}, {"member": "MoHCp(CO)3", "note": "With shared crowding, 473 K. The precursor's carbon has no sink in the model's main runs, so any that stays shuts the face, and limits the growth by assumption. A lack of deposition by the precursor alone, or a window's upper end, is therefore no sign that it's stable. In the other limit, if its carbon can also become graphite with no barrier, which may be too easy, the precursor alone first goes on depositing at 250 °C in rev-vdW-DF2. Only bare C atoms and chains become graphite, so any other fragments can jam the face, and delay that by over 100 K.", "rev-vdW-DF2": 523.0, "r²SCAN+rVV10": 548.0, "optB88-vdW": 498.0, "RPBE": 423.0}, {"member": "MoO2(acac)2", "note": "No temperature can be given in r²SCAN+rVV10 and RPBE. The precursor's carbon has no sink in the model's main runs, so any that stays shuts the face, and limits the growth by assumption. A lack of deposition by the precursor alone, or a window's upper end, is therefore no sign that it's stable. In the other limit, if its carbon can also become graphite with no barrier, which may be too easy, the precursor alone first goes on depositing at 625 °C in rev-vdW-DF2. Only bare C atoms and chains become graphite, so any other fragments can jam the face, and delay that by over 100 K.", "rev-vdW-DF2": 898.0, "optB88-vdW": 898.0}]}, {"quantity": "the width of the film's window of self-limited growth up to 400 °C, in K (25 for each temperature in it)", "methods_and_checks": ["Our own mean-field simulations of thermal ALD on one face of the film, every 25 °C from 50 to 650 °C, with rate constants from plane-wave DFT: rev-vdW-DF2's structures and vibrations, and each functional's single points. Doses are 10 Pa of the precursor for 2 s and 100 Pa of each co-reactant for 10 s. optB88-vdW is close kin to rev-vdW-DF2, and RPBE has no dispersion, which can give a molecule a false barrier to landing. The model has only the film's own surface and buries free carbon only where a quantity says so, so it can miss the decomposition that ends a real window. It assumes that by-products never return, so that an uphill cycle can run, that a dose of Si or B limits itself, and that just one layer of a compound film can react in a cycle, and mixes freely. It also assumes that H and a co-reactant's own species don't crowd the precursor's, though in DFT's layers they do. Many windows rest on that, so a note gives rev-vdW-DF2's value with shared crowding where it differs. Each cycle has its own list of steps, whose choice can change a carbon-bearing precursor's growth hundreds of times, and decide whether there is any. A full layer can jam, since a step's products need their whole size in it, which can give a false lack of growth. Growth can be very sensitive to those sizes: making one residue 7% smaller cut one cycle's a hundredfold, and giving fragments that differ only in H their own sizes, in place of one, moved some onsets by over 200 K, in several functionals alike. Growth counts as the film's where it's near its composition, the precursor doesn't go on depositing with its residues, and no one foreign solid stays favoured, with over one atom a nm² of its foreign elements on the face, through all the doses (in unlimited growth, the precursor's) of the last cycle, or of most of the last ones where they swing. One usually is after some dose, so a real film may be impure. Growth doesn't count as self-limited where a longer dose of the precursor, or of a co-reactant with Al or Zn, was found to raise the deposit steeply, to several layers. All four functionals put every checked deposition from a halide, a carbonyl or RuO4 too far uphill, by about half of its enthalpy's mean size, so a lack of growth, or etching, may be false even where they agree. This model missed our pass mark against published processes (70% of each outcome right, and temperatures within 50 K, better than guessing their median and 75% in order). So did an earlier version, whose cases guided its changes. It ran at its own doses, on flat faces, and is fitted to no case, but wasn't built blind to any. Growth counted, self-limited or not, at any temperature that the paper tried, unless one foreign solid stayed favoured. The figures are rev-vdW-DF2's. Its new cases are too few for a pass. Of 6 processes that grew the metal, it grew it in 3, but all of those are just old cases with one more dose. In 6 that grew an oxide or a nitride, it grew no metal, but nothing else either. For 7 precursors, its temperatures of decomposition were a mean 219 K from the published ones (42% of the absolute temperature; +162 K with its sign), or 120 K (23%; +40 K) if their carbon can become graphite, against 85 K for guessing their median. Many of the published ones are only upper bounds, and one is disputed. On the old cases, which are no test of the changes, it grew the metal in 19 of the 24 that did (RPBE in 4, and rev-vdW-DF2 in 2 if every adsorbate crowds every other), and wrongly in 3 of the 11 that didn't. It was off by 78 K (16%; +58 K) in 18 lowest reported temperatures of growth, against 47 K for guessing, and by 267 K (50%; +255 K) in 8 of decomposition, or 126 K (24%; +37 K) with graphite, against 86 K. Temperatures outside 50 to 650 °C count as those ends, and without graphite 9 of the 15 precursors didn't decompose below 650 °C. Most of the processes that grew the metal burn the ligands of Ru, Rh or Ir, and none confirms the model's growth from a chloride, or of a silicide or an aluminide. The model also missed our pass mark on published processes for Co, Cu, Ni, Pt, W and four nitrides, with no silicide or aluminide among them. They were listed beforehand, but the model was then changed after runs on closely related cycles, and a few weren't calculated. In rev-vdW-DF2 it grew the metal in 13 of 15 that did (7 if every adsorbate crowds every other, and 4 in RPBE), though two of those were only a Cu precursor's own decomposition. The count stayed at 13 until more of nitrogen's steps were added, which made it 14, but that came after these results had been seen, so the gain is no test. It grew the metal in just 2 of 12 more that had been set aside as poorer tests. It grew a conducting nitride in 2 of 10 that did, and only from 450 °C. Of 28 that gave an oxide, another nitride or nothing, it wrongly grew the conductor in 11 (4 with that crowding), and nothing in 14. With O₂ or O₃ as the only co-reactant, all 12 processes of Co, Cu, Ni and W really gave oxides, but it gave the metal in 7. It was off by a mean 122 K (23% of the absolute temperature; +89 K with its sign) in 11 lowest reported temperatures of growth, most of all on the nitrides, against 79 K for guessing their median. In 11 temperatures of decomposition, many only bounds and none on Cu or Ni, it was off by 264 K (51%; +264 K), or 135 K (26%; +84 K) with graphite, against 66 K. Those figures count as 650 °C the 2 that didn't grow below that, and the 7 that didn't decompose (1 with graphite)."], "members": [{"member": "Mo((CH3)3CN)2(N(CH3)2)2", "note": "The precursor's carbon has no sink in the model's main runs, so any that stays shuts the face, and limits the growth by assumption. A lack of deposition by the precursor alone, or a window's upper end, is therefore no sign that it's stable. In the other limit, if its carbon can also become graphite with no barrier, which may be too easy, the precursor alone first goes on depositing at 550 °C in rev-vdW-DF2. Only bare C atoms and chains become graphite, so any other fragments can jam the face, and delay that by over 100 K.", "rev-vdW-DF2": 0.0, "r²SCAN+rVV10": 0.0, "optB88-vdW": 0.0, "RPBE": 0.0}, {"member": "Mo((CH3)3CN)2Cl2", "note": "The precursor's carbon has no sink in the model's main runs, so any that stays shuts the face, and limits the growth by assumption. A lack of deposition by the precursor alone, or a window's upper end, is therefore no sign that it's stable. In the other limit, if its carbon can also become graphite with no barrier, which may be too easy, the precursor alone first goes on depositing at 625 °C in rev-vdW-DF2. Only bare C atoms and chains become graphite, so any other fragments can jam the face, and delay that by over 100 K.", "rev-vdW-DF2": 0.0, "r²SCAN+rVV10": 0.0, "optB88-vdW": 0.0, "RPBE": 0.0}, {"member": "Mo(C6H6)(CO)3", "note": "The precursor's carbon has no sink in the model's main runs, so any that stays shuts the face, and limits the growth by assumption. A lack of deposition by the precursor alone, or a window's upper end, is therefore no sign that it's stable. In the other limit, if its carbon can also become graphite with no barrier, which may be too easy, the precursor alone first goes on depositing at 225 °C in rev-vdW-DF2. Only bare C atoms and chains become graphite, so any other fragments can jam the face, and delay that by over 100 K. Growth counts as self-limited at 200 to 225 and 325 to 650 °C in RPBE, though it's unlimited at a lower temperature. Only thresholds tell the two apart, so it may still rise in step with the dose.", "rev-vdW-DF2": 0.0, "r²SCAN+rVV10": 0.0, "optB88-vdW": 0.0, "RPBE": 0.0}, {"member": "Mo(C6H6)2", "note": "At 75 °C in r²SCAN+rVV10 the deposit rises in step with the precursor's dose, though the precursor alone deposits almost nothing. That run has only the shared steps, and may crowd the precursor's own O, N or Si differently, so either result may be false. The precursor's carbon has no sink in the model's main runs, so any that stays shuts the face, and limits the growth by assumption. A lack of deposition by the precursor alone, or a window's upper end, is therefore no sign that it's stable. In the other limit, if its carbon can also become graphite with no barrier, which may be too easy, the precursor alone first goes on depositing at 150 °C in rev-vdW-DF2. Only bare C atoms and chains become graphite, so any other fragments can jam the face, and delay that by over 100 K. Growth counts as self-limited at 150 and 600 to 650 °C in optB88-vdW; 600 to 650 °C in RPBE, though it's unlimited at a lower temperature. Only thresholds tell the two apart, so it may still rise in step with the dose. Growth counts as self-limited at 100 to 150 °C in r²SCAN+rVV10, but may not be saturated, since at up to 100 K less the deposit rises steeply with a longer dose. ", "rev-vdW-DF2": 0.0, "r²SCAN+rVV10": 0.0, "optB88-vdW": 0.0, "RPBE": 0.0}, {"member": "Mo(CH2CHCH2)4", "note": "As the precursor lands, a ligand already lets go of much of its hold on the metal, so its binding includes that, and its first barriers aren't those of the whole molecule. Whether a search finds such a form is partly chance, and can make similar precursors' binding differ by over 2 eV. The precursor's carbon has no sink in the model's main runs, so any that stays shuts the face, and limits the growth by assumption. A lack of deposition by the precursor alone, or a window's upper end, is therefore no sign that it's stable. In the other limit, if its carbon can also become graphite with no barrier, which may be too easy, the precursor alone first goes on depositing at 225 °C in rev-vdW-DF2. Only bare C atoms and chains become graphite, so any other fragments can jam the face, and delay that by over 100 K.", "rev-vdW-DF2": 0.0, "r²SCAN+rVV10": 0.0, "optB88-vdW": 0.0, "RPBE": 0.0}, {"member": "Mo(CH2CHCH2)Cp(CO)2", "note": "As the precursor lands, a ligand already lets go of much of its hold on the metal, so its binding includes that, and its first barriers aren't those of the whole molecule. Whether a search finds such a form is partly chance, and can make similar precursors' binding differ by over 2 eV. The precursor's carbon has no sink in the model's main runs, so any that stays shuts the face, and limits the growth by assumption. A lack of deposition by the precursor alone, or a window's upper end, is therefore no sign that it's stable. In the other limit, if its carbon can also become graphite with no barrier, which may be too easy, the precursor alone first goes on depositing at 525 °C in rev-vdW-DF2. Only bare C atoms and chains become graphite, so any other fragments can jam the face, and delay that by over 100 K.", "rev-vdW-DF2": 0.0, "r²SCAN+rVV10": 0.0, "optB88-vdW": 0.0, "RPBE": 0.0}, {"member": "Mo(CH2CHCHCH2)3", "note": "As the precursor lands, a ligand already lets go of much of its hold on the metal, so its binding includes that, and its first barriers aren't those of the whole molecule. Whether a search finds such a form is partly chance, and can make similar precursors' binding differ by over 2 eV. The precursor's carbon has no sink in the model's main runs, so any that stays shuts the face, and limits the growth by assumption. A lack of deposition by the precursor alone, or a window's upper end, is therefore no sign that it's stable. In the other limit, if its carbon can also become graphite with no barrier, which may be too easy, the precursor alone first goes on depositing at 125 °C in rev-vdW-DF2. Only bare C atoms and chains become graphite, so any other fragments can jam the face, and delay that by over 100 K.", "rev-vdW-DF2": 0.0, "r²SCAN+rVV10": 0.0, "optB88-vdW": 0.0, "RPBE": 0.0}, {"member": "Mo(CO)6", "note": "The precursor's carbon has no sink in the model's main runs, so any that stays shuts the face, and limits the growth by assumption. A lack of deposition by the precursor alone, or a window's upper end, is therefore no sign that it's stable. In the other limit, if its carbon can also become graphite with no barrier, which may be too easy, the precursor alone first goes on depositing at 125 °C in rev-vdW-DF2. Only bare C atoms and chains become graphite, so any other fragments can jam the face, and delay that by over 100 K.", "rev-vdW-DF2": 0.0, "r²SCAN+rVV10": 0.0, "optB88-vdW": 0.0, "RPBE": 0.0}, {"member": "Mo(N(CH3)2)4", "note": "The precursor's carbon has no sink in the model's main runs, so any that stays shuts the face, and limits the growth by assumption. A lack of deposition by the precursor alone, or a window's upper end, is therefore no sign that it's stable. In the other limit, if its carbon can also become graphite with no barrier, which may be too easy, the precursor alone first goes on depositing at 525 °C in rev-vdW-DF2. Only bare C atoms and chains become graphite, so any other fragments can jam the face, and delay that by over 100 K.", "rev-vdW-DF2": 0.0, "r²SCAN+rVV10": 0.0, "optB88-vdW": 0.0, "RPBE": 0.0}, {"member": "Mo(PF3)6", "rev-vdW-DF2": 0.0, "r²SCAN+rVV10": 0.0, "optB88-vdW": 0.0, "RPBE": 0.0}, {"member": "Mo(PhEt)2", "note": "The precursor's carbon has no sink in the model's main runs, so any that stays shuts the face, and limits the growth by assumption. A lack of deposition by the precursor alone, or a window's upper end, is therefore no sign that it's stable. In the other limit, if its carbon can also become graphite with no barrier, which may be too easy, the precursor alone first goes on depositing at 200 °C in rev-vdW-DF2. Only bare C atoms and chains become graphite, so any other fragments can jam the face, and delay that by over 100 K.", "rev-vdW-DF2": 0.0, "r²SCAN+rVV10": 0.0, "optB88-vdW": 0.0, "RPBE": 0.0}, {"member": "Mo(PhMe)2", "note": "The precursor's carbon has no sink in the model's main runs, so any that stays shuts the face, and limits the growth by assumption. A lack of deposition by the precursor alone, or a window's upper end, is therefore no sign that it's stable. In the other limit, if its carbon can also become graphite with no barrier, which may be too easy, the precursor alone first goes on depositing at 100 °C in rev-vdW-DF2. Only bare C atoms and chains become graphite, so any other fragments can jam the face, and delay that by over 100 K.", "rev-vdW-DF2": 0.0, "r²SCAN+rVV10": 0.0, "optB88-vdW": 0.0, "RPBE": 0.0}, {"member": "Mo(acac)3", "note": "As the precursor lands, a ligand already lets go of much of its hold on the metal, so its binding includes that, and its first barriers aren't those of the whole molecule. Whether a search finds such a form is partly chance, and can make similar precursors' binding differ by over 2 eV. The precursor's carbon has no sink in the model's main runs, so any that stays shuts the face, and limits the growth by assumption. A lack of deposition by the precursor alone, or a window's upper end, is therefore no sign that it's stable. In the other limit, if its carbon can also become graphite with no barrier, which may be too easy, the precursor alone first goes on depositing at 625 °C in rev-vdW-DF2. Only bare C atoms and chains become graphite, so any other fragments can jam the face, and delay that by over 100 K.", "rev-vdW-DF2": 0.0, "r²SCAN+rVV10": 0.0, "optB88-vdW": 0.0, "RPBE": 0.0}, {"member": "MoBr4", "note": "Up to 400 °C the film is etched as MoBr3 in only some functionals (375 to 400 °C in RPBE), so that may be their error. At 375 °C that gas's vapour pressure is about 1e-4 Pa in rev-vdW-DF2, 1e-6 Pa in r²SCAN+rVV10, 1e-5 Pa in optB88-vdW and 1e7 Pa in RPBE.", "rev-vdW-DF2": 0.0, "r²SCAN+rVV10": 0.0, "optB88-vdW": 0.0, "RPBE": 0.0}, {"member": "MoCl4", "note": "With shared crowding, 0 K. MoCl3 leaves as fast as its vapour pressure in the model allows at 350 °C in rev-vdW-DF2; 350 to 400 °C in r²SCAN+rVV10; 375 °C in optB88-vdW. That rate is an upper bound, and the pressure can be several powers of ten off, so any etching, onset or end of growth there is unsure.", "rev-vdW-DF2": 50.0, "r²SCAN+rVV10": 0.0, "optB88-vdW": 50.0, "RPBE": 0.0}, {"member": "MoCl5", "note": "MoCl4 leaves as fast as its vapour pressure in the model allows at 50 °C in optB88-vdW. That rate is an upper bound, and the pressure can be several powers of ten off, so any etching, onset or end of growth there is unsure.", "rev-vdW-DF2": 0.0, "r²SCAN+rVV10": 0.0, "optB88-vdW": 0.0, "RPBE": 25.0}, {"member": "MoCp(CO)2(NO)", "note": "The precursor's carbon has no sink in the model's main runs, so any that stays shuts the face, and limits the growth by assumption. A lack of deposition by the precursor alone, or a window's upper end, is therefore no sign that it's stable. In the other limit, if its carbon can also become graphite with no barrier, which may be too easy, the precursor alone first goes on depositing at 575 °C in rev-vdW-DF2. Only bare C atoms and chains become graphite, so any other fragments can jam the face, and delay that by over 100 K.", "rev-vdW-DF2": 0.0, "r²SCAN+rVV10": 0.0, "optB88-vdW": 0.0, "RPBE": 0.0}, {"member": "MoCp2Cl2", "note": "As the precursor lands, a ligand already lets go of much of its hold on the metal, so its binding includes that, and its first barriers aren't those of the whole molecule. Whether a search finds such a form is partly chance, and can make similar precursors' binding differ by over 2 eV. The precursor's carbon has no sink in the model's main runs, so any that stays shuts the face, and limits the growth by assumption. A lack of deposition by the precursor alone, or a window's upper end, is therefore no sign that it's stable. In the other limit, if its carbon can also become graphite with no barrier, which may be too easy, the precursor alone first goes on depositing at 400 °C in rev-vdW-DF2. Only bare C atoms and chains become graphite, so any other fragments can jam the face, and delay that by over 100 K.", "rev-vdW-DF2": 0.0, "r²SCAN+rVV10": 0.0, "optB88-vdW": 0.0, "RPBE": 0.0}, {"member": "MoF5", "note": "MoF4 leaves as fast as its vapour pressure in the model allows at 100 °C in rev-vdW-DF2; 175 to 225 °C in r²SCAN+rVV10; 150 to 175 °C in optB88-vdW. That rate is an upper bound, and the pressure can be several powers of ten off, so any etching, onset or end of growth there is unsure. Growth counts as self-limited at 300 to 625 °C in r²SCAN+rVV10; 275 to 650 °C in optB88-vdW, though it's unlimited at a lower temperature. Only thresholds tell the two apart, so it may still rise in step with the dose. Up to 400 °C the film is etched as MoF4 in only some functionals (400 °C in RPBE), so that may be their error.", "rev-vdW-DF2": 150.0, "r²SCAN+rVV10": 125.0, "optB88-vdW": 150.0, "RPBE": 100.0}, {"member": "MoF6", "note": "With shared crowding, 150 K. At 325 °C rev-vdW-DF2 favours solid MoF3 after MoF6, by 0.07 eV an atom; and MoF3 after CH3CH2I, by 0.05 eV an atom. The model keeps such atoms on top, for another dose to remove, so a real film may be less pure, or that solid.", "rev-vdW-DF2": 175.0, "r²SCAN+rVV10": 125.0, "optB88-vdW": 150.0, "RPBE": 200.0}, {"member": "MoH2(EtCp)2", "note": "As the precursor lands, a ligand already lets go of much of its hold on the metal, so its binding includes that, and its first barriers aren't those of the whole molecule. Whether a search finds such a form is partly chance, and can make similar precursors' binding differ by over 2 eV. The precursor's carbon has no sink in the model's main runs, so any that stays shuts the face, and limits the growth by assumption. A lack of deposition by the precursor alone, or a window's upper end, is therefore no sign that it's stable. In the other limit, if its carbon can also become graphite with no barrier, which may be too easy, the precursor alone first goes on depositing at 200 °C in rev-vdW-DF2. Only bare C atoms and chains become graphite, so any other fragments can jam the face, and delay that by over 100 K. Growth counts as self-limited at 150 to 225 and 625 to 650 °C in RPBE, though it's unlimited at a lower temperature. Only thresholds tell the two apart, so it may still rise in step with the dose. ", "rev-vdW-DF2": 0.0, "r²SCAN+rVV10": 0.0, "optB88-vdW": 0.0, "RPBE": 0.0}, {"member": "MoH2Cp2", "note": "As the precursor lands, a ligand already lets go of much of its hold on the metal, so its binding includes that, and its first barriers aren't those of the whole molecule. Whether a search finds such a form is partly chance, and can make similar precursors' binding differ by over 2 eV. The precursor's carbon has no sink in the model's main runs, so any that stays shuts the face, and limits the growth by assumption. A lack of deposition by the precursor alone, or a window's upper end, is therefore no sign that it's stable. In the other limit, if its carbon can also become graphite with no barrier, which may be too easy, the precursor alone first goes on depositing at 75 °C in rev-vdW-DF2. Only bare C atoms and chains become graphite, so any other fragments can jam the face, and delay that by over 100 K.", "rev-vdW-DF2": 0.0, "r²SCAN+rVV10": 0.0, "optB88-vdW": 0.0, "RPBE": 0.0}, {"member": "MoHCp(CO)3", "note": "The precursor's carbon has no sink in the model's main runs, so any that stays shuts the face, and limits the growth by assumption. A lack of deposition by the precursor alone, or a window's upper end, is therefore no sign that it's stable. In the other limit, if its carbon can also become graphite with no barrier, which may be too easy, the precursor alone first goes on depositing at 250 °C in rev-vdW-DF2. Only bare C atoms and chains become graphite, so any other fragments can jam the face, and delay that by over 100 K.", "rev-vdW-DF2": 0.0, "r²SCAN+rVV10": 0.0, "optB88-vdW": 0.0, "RPBE": 0.0}, {"member": "MoI4", "note": "MoI3 leaves as fast as its vapour pressure in the model allows at 400 to 450 °C in rev-vdW-DF2; 425 to 525 °C in r²SCAN+rVV10; 425 to 475 °C in optB88-vdW. That rate is an upper bound, and the pressure can be several powers of ten off, so any etching, onset or end of growth there is unsure. In rev-vdW-DF2 MoI4's dose is over 10,000 times its vapour pressure at 50 to 75 °C, so it would probably just condense there. The model doesn't let it, so any growth there may be false.", "rev-vdW-DF2": 0.0, "r²SCAN+rVV10": 0.0, "optB88-vdW": 0.0, "RPBE": 0.0}, {"member": "MoO2(acac)2", "note": "The precursor's carbon has no sink in the model's main runs, so any that stays shuts the face, and limits the growth by assumption. A lack of deposition by the precursor alone, or a window's upper end, is therefore no sign that it's stable. In the other limit, if its carbon can also become graphite with no barrier, which may be too easy, the precursor alone first goes on depositing at 625 °C in rev-vdW-DF2. Only bare C atoms and chains become graphite, so any other fragments can jam the face, and delay that by over 100 K.", "rev-vdW-DF2": 0.0, "r²SCAN+rVV10": 0.0, "optB88-vdW": 0.0, "RPBE": 0.0}, {"member": "MoO2Br2", "note": "Near or below the simulated amounts of O*, DFT's layers rebuild the face or react, so their saturation is unsure, and a real face may go on reacting.", "rev-vdW-DF2": 0.0, "r²SCAN+rVV10": 0.0, "optB88-vdW": 0.0, "RPBE": 0.0}, {"member": "MoO2Cl2", "note": "Near or below the simulated amounts of O*, DFT's layers rebuild the face or react, so their saturation is unsure, and a real face may go on reacting.", "rev-vdW-DF2": 0.0, "r²SCAN+rVV10": 0.0, "optB88-vdW": 0.0, "RPBE": 0.0}, {"member": "MoO2F2", "note": "At 575 °C in rev-vdW-DF2; 650 °C in r²SCAN+rVV10 the cycles don't settle, but swing, and their mean is given. Such swings need the model's uniform layer, and may not be real. Near or below the simulated amounts of O*, DFT's layers rebuild the face or react, so their saturation is unsure, and a real face may go on reacting.", "rev-vdW-DF2": 0.0, "r²SCAN+rVV10": 0.0, "optB88-vdW": 0.0, "RPBE": 0.0}, {"member": "MoO2I2", "note": "In rev-vdW-DF2 MoO2I2's dose is over 10,000 times its vapour pressure at 50 to 75 °C, so it would probably just condense there. The model doesn't let it, so any growth there may be false. Near or below the simulated amounts of O*, DFT's layers rebuild the face or react, so their saturation is unsure, and a real face may go on reacting.", "rev-vdW-DF2": 0.0, "r²SCAN+rVV10": 0.0, "optB88-vdW": 0.0, "RPBE": 0.0}, {"member": "MoOCl3", "note": "MoCl3 or MoCl4 or MoOCl2 leaves as fast as its vapour pressure in the model allows at 50 to 150 and 350 to 375 °C in optB88-vdW. That rate is an upper bound, and the pressure can be several powers of ten off, so any etching, onset or end of growth there is unsure. Growth counts as self-limited at 425 to 650 °C in rev-vdW-DF2; 400 to 625 °C in optB88-vdW, though it's unlimited at a lower temperature. Only thresholds tell the two apart, so it may still rise in step with the dose. Up to 400 °C the film is etched as MoCl4 in only some functionals (375 to 400 °C in RPBE), so that may be their error. Up to 400 °C the film is etched as MoO2Cl2 in only some functionals (325 to 350 °C in RPBE), so that may be their error. Near or below the simulated amounts of O*, DFT's layers rebuild the face or react, so their saturation is unsure, and a real face may go on reacting.", "rev-vdW-DF2": 0.0, "r²SCAN+rVV10": 0.0, "optB88-vdW": 25.0, "RPBE": 0.0}, {"member": "MoOCl4", "note": "Near or below the simulated amounts of O*, DFT's layers rebuild the face or react, so their saturation is unsure, and a real face may go on reacting.", "rev-vdW-DF2": 0.0, "r²SCAN+rVV10": 0.0, "optB88-vdW": 0.0, "RPBE": 0.0}, {"member": "MoOF4", "note": "At 350 °C rev-vdW-DF2 favours solid MoO2 after MoOF4, by 0.13 eV an atom; and MoO2 after CH3CH2I, by 0.07 eV an atom. The model keeps such atoms on top, for another dose to remove, so a real film may be less pure, or that solid. Up to 400 °C the film is etched as MoF4 in only some functionals (400 °C in RPBE), so that may be their error. Near or below the simulated amounts of O*, DFT's layers rebuild the face or react, so their saturation is unsure, and a real face may go on reacting.", "rev-vdW-DF2": 100.0, "r²SCAN+rVV10": 75.0, "optB88-vdW": 125.0, "RPBE": 150.0}], "agreement": {"margin": 25.0, "all methods but RPBE": {"on_each_member's_sign": {"agree": 3, "disagree": 0, "too_close_to_tell": 29}, "on_each_pair's_order": {"agree": 87, "disagree": 0, "too_close_to_tell": 409}}, "all methods": {"on_each_member's_sign": {"agree": 3, "disagree": 0, "too_close_to_tell": 29}, "on_each_pair's_order": {"agree": 87, "disagree": 1, "too_close_to_tell": 408}}, "r²SCAN+rVV10 against rev-vdW-DF2": {"on_each_member's_sign": {"agree": 3, "disagree": 0, "too_close_to_tell": 29}, "on_each_pair's_order": {"agree": 89, "disagree": 0, "too_close_to_tell": 407}, "mean_difference": -4.69, "mean_absolute_difference_as_percent_of_the_mean_size": null, "mean_absolute_difference_in_changes_between_members_as_percent_of_their_mean_size": 31.3}, "optB88-vdW against rev-vdW-DF2": {"on_each_member's_sign": {"agree": 4, "disagree": 0, "too_close_to_tell": 28}, "on_each_pair's_order": {"agree": 114, "disagree": 0, "too_close_to_tell": 382}, "mean_difference": 0.781, "mean_absolute_difference_as_percent_of_the_mean_size": null, "mean_absolute_difference_in_changes_between_members_as_percent_of_their_mean_size": 16.6}, "RPBE against rev-vdW-DF2": {"on_each_member's_sign": {"agree": 3, "disagree": 0, "too_close_to_tell": 29}, "on_each_pair's_order": {"agree": 88, "disagree": 1, "too_close_to_tell": 407}, "mean_difference": 0.0, "mean_absolute_difference_as_percent_of_the_mean_size": null, "mean_absolute_difference_in_changes_between_members_as_percent_of_their_mean_size": 43.4}}}]}